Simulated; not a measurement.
{"series": "Thermal ALD on Rh(211) with HCOOH", "what_changes": "the metal's precursor", "about": "These values are gathered from the members' own records, and the series may have further members that aren't given here. A pair of members is compared in the methods that have both. The methods disagree on it if two put it in opposite orders, each by more than any stated margin, and it's otherwise too close to tell if one is within that margin. Signs are counted likewise. A percentage is null where the mean size is within the margin. Agreement between methods doesn't show that they're right.", "quantities": [{"quantity": "the lowest temperature at which the film grows, limited or not, in K", "methods_and_checks": ["Our own mean-field simulations of thermal ALD on one face of the film, every 25 °C from 50 to 650 °C, with rate constants from plane-wave DFT: rev-vdW-DF2's structures and vibrations, and each functional's single points. Doses are 10 Pa of the precursor for 2 s and 100 Pa of each co-reactant for 10 s. optB88-vdW is close kin to rev-vdW-DF2, and RPBE has no dispersion, which can give a molecule a false barrier to landing. The model has only the film's own surface and buries free carbon only where a quantity says so, so it can miss the decomposition that ends a real window. It assumes that by-products never return, so that an uphill cycle can run, that a dose of Si or B limits itself, and that just one layer of a compound film can react in a cycle, and mixes freely. It also assumes that H and a co-reactant's own species don't crowd the precursor's, though in DFT's layers they do. Many windows rest on that, so a note gives rev-vdW-DF2's value with shared crowding where it differs. Each cycle has its own list of steps, whose choice can change a carbon-bearing precursor's growth hundreds of times, and decide whether there is any. A full layer can jam, since a step's products need their whole size in it, which can give a false lack of growth. Growth counts as the film's where it's near its composition, the precursor doesn't go on depositing with its residues, and no one foreign solid stays favoured, with over one atom a nm² of its foreign elements on the face, through all the doses (in unlimited growth, the precursor's) of the last cycle, or of most of the last ones where they swing. One usually is after some dose, so a real film may be impure. Growth doesn't count as self-limited where a longer dose of the precursor, or of a co-reactant with Al or Zn, was found to raise the deposit steeply, to several layers. All four functionals put every checked deposition from a halide, a carbonyl or RuO4 too far uphill, by about half of its enthalpy's mean size, so a lack of growth, or etching, may be false even where they agree. This model missed our pass mark against published processes (70% of each outcome right, and temperatures within 50 K, better than guessing their median and 75% in order). So did an earlier version, whose cases guided its changes. It ran at its own doses, on flat faces, and is fitted to no case, but wasn't built blind to any. Growth counted, self-limited or not, at any temperature that the paper tried, unless one foreign solid stayed favoured. The figures are rev-vdW-DF2's. Its new cases are too few for a pass. Of 6 processes that grew the metal, it grew it in 3, but all of those are just old cases with one more dose. In 6 that grew an oxide or a nitride, it grew no metal, but nothing else either. For 7 precursors, its temperatures of decomposition were a mean 219 K from the published ones (42% of the absolute temperature; +162 K with its sign), or 120 K (23%; +40 K) if their carbon can become graphite, against 85 K for guessing their median. Many of the published ones are only upper bounds, and one is disputed. On the old cases, which are no test of the changes, it grew the metal in 19 of the 24 that did (RPBE in 4, and rev-vdW-DF2 in 2 if every adsorbate crowds every other), and wrongly in 3 of the 11 that didn't. It was off by 78 K (16%; +58 K) in 18 lowest reported temperatures of growth, against 47 K for guessing, and by 267 K (50%; +255 K) in 8 of decomposition, or 126 K (24%; +37 K) with graphite, against 86 K. Temperatures outside 50 to 650 °C count as those ends, and without graphite 9 of the 15 precursors didn't decompose below 650 °C. Most of the processes that grew the metal burn the ligands of Ru, Rh or Ir, and none confirms the model's growth from a chloride, or of a silicide or an aluminide. The model also missed our pass mark on published processes for Co, Cu, Ni, Pt, W and four nitrides, with no silicide or aluminide among them. They were listed beforehand, but the model was then changed after runs on closely related cycles, and a few weren't calculated. In rev-vdW-DF2 it grew the metal in 13 of 15 that did (7 if every adsorbate crowds every other, and 4 in RPBE), though two of those were only a Cu precursor's own decomposition. The count stayed at 13 until more of nitrogen's steps were added, which made it 14, but that came after these results had been seen, so the gain is no test. It grew the metal in just 2 of 12 more that had been set aside as poorer tests. It grew a conducting nitride in 2 of 10 that did, and only from 450 °C. Of 28 that gave an oxide, another nitride or nothing, it wrongly grew the conductor in 11 (4 with that crowding), and nothing in 14. With O₂ or O₃ as the only co-reactant, all 12 processes of Co, Cu, Ni and W really gave oxides, but it gave the metal in 7. It was off by a mean 122 K (23% of the absolute temperature; +89 K with its sign) in 11 lowest reported temperatures of growth, most of all on the nitrides, against 79 K for guessing their median. In 11 temperatures of decomposition, many only bounds and none on Cu or Ni, it was off by 264 K (51%; +264 K), or 135 K (26%; +84 K) with graphite, against 66 K. Those figures count as 650 °C the 2 that didn't grow below that, and the 7 that didn't decompose (1 with graphite)."], "members": [{"member": "Rh(C2H4)2(acac)", "note": "None up to 923 K in RPBE. With shared crowding, 573 K. The cycles already deposit from 423 K in rev-vdW-DF2 (solid C), 448 K in r²SCAN+rVV10 (solid C) and 423 K in optB88-vdW (solid C), and only the favouring of that solid keeps this from counting. How much of it would form wasn't calculated. At 375 °C rev-vdW-DF2 favours solid C after Rh(C2H4)2(acac), by 0.84 eV an atom. The model keeps such atoms on top, for another dose to remove, so a real film may be less pure, or that solid. In the model all sites are alike, and each fragment and top has the best place that was found, so on this face every site can act as the step's edge, and the terraces have no paths of their own. The precursor's carbon has no sink in the model's main runs, so any that stays shuts the face, and limits the growth by assumption. A lack of deposition by the precursor alone, or a window's upper end, is therefore no sign that it's stable. In the other limit, if its carbon can also become graphite with no barrier, which may be too easy, the precursor alone first goes on depositing at 150 °C in rev-vdW-DF2. Only bare C atoms and chains become graphite, so any other fragments can jam the face, and delay that by over 100 K.", "rev-vdW-DF2": 598.0, "r²SCAN+rVV10": 623.0, "optB88-vdW": 598.0}, {"member": "Rh(C2H4)2Cp", "note": "With shared crowding, 848 K. The cycles already deposit from 573 K in rev-vdW-DF2 (solid C), 598 K in r²SCAN+rVV10 (solid C) and 573 K in optB88-vdW (solid C), and only the favouring of that solid keeps this from counting. How much of it would form wasn't calculated. At 375 °C rev-vdW-DF2 favours solid C after Rh(C2H4)2Cp, by 0.99 eV an atom. The model keeps such atoms on top, for another dose to remove, so a real film may be less pure, or that solid. In the model all sites are alike, and each fragment and top has the best place that was found, so on this face every site can act as the step's edge, and the terraces have no paths of their own. As the precursor lands, a ligand already lets go of much of its hold on the metal, so its binding includes that, and its first barriers aren't those of the whole molecule. Whether a search finds such a form is partly chance, and can make similar precursors' binding differ by over 2 eV. The precursor's carbon has no sink in the model's main runs, so any that stays shuts the face, and limits the growth by assumption. A lack of deposition by the precursor alone, or a window's upper end, is therefore no sign that it's stable. In the other limit, if its carbon can also become graphite with no barrier, which may be too easy, the precursor alone first goes on depositing at 325 °C in rev-vdW-DF2. Only bare C atoms and chains become graphite, so any other fragments can jam the face, and delay that by over 100 K.", "rev-vdW-DF2": 623.0, "RPBE": 523.0}, {"member": "Rh(CH2CHCH2)(CO)2", "note": "With shared crowding, none. How much of it would form wasn't calculated. At 375 °C rev-vdW-DF2 favours solid C after Rh(CH2CHCH2)(CO)2, by 1.14 eV an atom. The model keeps such atoms on top, for another dose to remove, so a real film may be less pure, or that solid. In the model all sites are alike, and each fragment and top has the best place that was found, so on this face every site can act as the step's edge, and the terraces have no paths of their own. As the precursor lands, a ligand already lets go of much of its hold on the metal, so its binding includes that, and its first barriers aren't those of the whole molecule. Whether a search finds such a form is partly chance, and can make similar precursors' binding differ by over 2 eV. The precursor's carbon has no sink in the model's main runs, so any that stays shuts the face, and limits the growth by assumption. A lack of deposition by the precursor alone, or a window's upper end, is therefore no sign that it's stable. Only bare C atoms and chains become graphite, so any other fragments can jam the face, and delay that by over 100 K. Growth counts as self-limited at 600 to 650 °C in RPBE, though it's unlimited at a lower temperature. Only thresholds tell the two apart, so it may still rise in step with the dose.", "rev-vdW-DF2": 623.0, "r²SCAN+rVV10": 623.0, "optB88-vdW": 598.0, "RPBE": 898.0}, {"member": "Rh(CH2CHCH2)3", "note": "With shared crowding, none. How much of it would form wasn't calculated. At 375 °C rev-vdW-DF2 favours solid C after Rh(CH2CHCH2)3, by 1.08 eV an atom. The model keeps such atoms on top, for another dose to remove, so a real film may be less pure, or that solid. In the model all sites are alike, and each fragment and top has the best place that was found, so on this face every site can act as the step's edge, and the terraces have no paths of their own. As the precursor lands, a ligand already lets go of much of its hold on the metal, so its binding includes that, and its first barriers aren't those of the whole molecule. Whether a search finds such a form is partly chance, and can make similar precursors' binding differ by over 2 eV. The precursor's carbon has no sink in the model's main runs, so any that stays shuts the face, and limits the growth by assumption. A lack of deposition by the precursor alone, or a window's upper end, is therefore no sign that it's stable. In the other limit, if its carbon can also become graphite with no barrier, which may be too easy, the precursor alone first goes on depositing at 225 °C in rev-vdW-DF2. Only bare C atoms and chains become graphite, so any other fragments can jam the face, and delay that by over 100 K.", "rev-vdW-DF2": 623.0, "r²SCAN+rVV10": 623.0, "optB88-vdW": 598.0}, {"member": "Rh(CH2CHCHCH2)Cp", "note": "With shared crowding, none. The cycles already deposit from 573 K in rev-vdW-DF2 (solid C), 598 K in r²SCAN+rVV10 (solid C), 573 K in optB88-vdW (solid C) and 748 K in RPBE (solid C), and only the favouring of that solid keeps this from counting. How much of it would form wasn't calculated. At 400 °C rev-vdW-DF2 favours solid C after Rh(CH2CHCHCH2)Cp, by 1.11 eV an atom. The model keeps such atoms on top, for another dose to remove, so a real film may be less pure, or that solid. In the model all sites are alike, and each fragment and top has the best place that was found, so on this face every site can act as the step's edge, and the terraces have no paths of their own. As the precursor lands, a ligand already lets go of much of its hold on the metal, so its binding includes that, and its first barriers aren't those of the whole molecule. Whether a search finds such a form is partly chance, and can make similar precursors' binding differ by over 2 eV. The precursor's carbon has no sink in the model's main runs, so any that stays shuts the face, and limits the growth by assumption. A lack of deposition by the precursor alone, or a window's upper end, is therefore no sign that it's stable. In the other limit, if its carbon can also become graphite with no barrier, which may be too easy, the precursor alone first goes on depositing at 325 °C in rev-vdW-DF2. Only bare C atoms and chains become graphite, so any other fragments can jam the face, and delay that by over 100 K. At 300 to 350 °C in rev-vdW-DF2 the cycles don't settle, but swing, and their mean is given. Such swings need the model's uniform layer, and may not be real.", "RPBE": 798.0}, {"member": "Rh(EtCp)(chd)", "note": "Perhaps lower in RPBE. With shared crowding, 598 K. The cycles already deposit from 598 K in rev-vdW-DF2 (solid C), 623 K in r²SCAN+rVV10 (solid C) and 598 K in optB88-vdW (solid C), and only the favouring of that solid keeps this from counting. How much of it would form wasn't calculated. At 400 °C rev-vdW-DF2 favours solid C after Rh(EtCp)(chd), by 0.69 eV an atom. The model keeps such atoms on top, for another dose to remove, so a real film may be less pure, or that solid. At 450 to 650 °C in RPBE the deposit rises in step with the precursor's dose, though the precursor alone deposits almost nothing. That run has only the shared steps, and may crowd the precursor's own O, N or Si differently, so either result may be false. In the model all sites are alike, and each fragment and top has the best place that was found, so on this face every site can act as the step's edge, and the terraces have no paths of their own. As the precursor lands, a ligand already lets go of much of its hold on the metal, so its binding includes that, and its first barriers aren't those of the whole molecule. Whether a search finds such a form is partly chance, and can make similar precursors' binding differ by over 2 eV. The precursor's carbon has no sink in the model's main runs, so any that stays shuts the face, and limits the growth by assumption. A lack of deposition by the precursor alone, or a window's upper end, is therefore no sign that it's stable. In the other limit, if its carbon can also become graphite with no barrier, which may be too easy, the precursor alone first goes on depositing at 275 °C in rev-vdW-DF2. Only bare C atoms and chains become graphite, so any other fragments can jam the face, and delay that by over 100 K. Growth counts as self-limited at 175 °C in RPBE, though it's unlimited at a lower temperature. Only thresholds tell the two apart, so it may still rise in step with the dose. At 275 °C in RPBE the cycles don't settle, but swing, and their mean is given. Such swings need the model's uniform layer, and may not be real.", "optB88-vdW": 623.0, "RPBE": 323.0}, {"member": "Rh(EtCp)(cod)", "note": "None up to 923 K in RPBE. The cycles already deposit from 548 K in rev-vdW-DF2 (solid C), 598 K in r²SCAN+rVV10 (solid C) and 573 K in optB88-vdW (solid C), and only the favouring of that solid keeps this from counting. How much of it would form wasn't calculated. At 375 °C rev-vdW-DF2 favours solid C after Rh(EtCp)(cod), by 0.82 eV an atom. The model keeps such atoms on top, for another dose to remove, so a real film may be less pure, or that solid. In the model all sites are alike, and each fragment and top has the best place that was found, so on this face every site can act as the step's edge, and the terraces have no paths of their own. As the precursor lands, a ligand already lets go of much of its hold on the metal, so its binding includes that, and its first barriers aren't those of the whole molecule. Whether a search finds such a form is partly chance, and can make similar precursors' binding differ by over 2 eV. The precursor's carbon has no sink in the model's main runs, so any that stays shuts the face, and limits the growth by assumption. A lack of deposition by the precursor alone, or a window's upper end, is therefore no sign that it's stable. In the other limit, if its carbon can also become graphite with no barrier, which may be too easy, the precursor alone first goes on depositing at 275 °C in rev-vdW-DF2. Only bare C atoms and chains become graphite, so any other fragments can jam the face, and delay that by over 100 K. At 375 to 400 °C in optB88-vdW the cycles don't settle, but swing, and their mean is given. Such swings need the model's uniform layer, and may not be real.", "rev-vdW-DF2": 623.0}, {"member": "Rh(MeCp)(chd)", "note": "With shared crowding, 573 K. The cycles already deposit from 373 K in rev-vdW-DF2 (solid C), 598 K in r²SCAN+rVV10 (solid C) and 348 K in optB88-vdW (solid C), and only the favouring of that solid keeps this from counting. How much of it would form wasn't calculated. At 375 °C rev-vdW-DF2 favours solid C after Rh(MeCp)(chd), by 0.83 eV an atom. The model keeps such atoms on top, for another dose to remove, so a real film may be less pure, or that solid. At 475 °C in optB88-vdW the deposit rises in step with the precursor's dose, though the precursor alone deposits almost nothing. That run has only the shared steps, and may crowd the precursor's own O, N or Si differently, so either result may be false. In the model all sites are alike, and each fragment and top has the best place that was found, so on this face every site can act as the step's edge, and the terraces have no paths of their own. As the precursor lands, a ligand already lets go of much of its hold on the metal, so its binding includes that, and its first barriers aren't those of the whole molecule. Whether a search finds such a form is partly chance, and can make similar precursors' binding differ by over 2 eV. The precursor's carbon has no sink in the model's main runs, so any that stays shuts the face, and limits the growth by assumption. A lack of deposition by the precursor alone, or a window's upper end, is therefore no sign that it's stable. In the other limit, if its carbon can also become graphite with no barrier, which may be too easy, the precursor alone first goes on depositing at 100 °C in rev-vdW-DF2. Only bare C atoms and chains become graphite, so any other fragments can jam the face, and delay that by over 100 K. Growth counts as self-limited at 300 to 600 °C in rev-vdW-DF2; 275 to 300 and 500 to 550 °C in optB88-vdW, though it's unlimited at a lower temperature. Only thresholds tell the two apart, so it may still rise in step with the dose. ", "rev-vdW-DF2": 598.0, "r²SCAN+rVV10": 623.0, "optB88-vdW": 698.0, "RPBE": 723.0}, {"member": "Rh(acac)(CO)2", "note": "The cycles already deposit from 398 K in rev-vdW-DF2 (solid C), 423 K in r²SCAN+rVV10 (solid C), 423 K in optB88-vdW (solid C) and 623 K in RPBE (solid C), and only the favouring of that solid keeps this from counting. How much of it would form wasn't calculated. At 375 °C rev-vdW-DF2 favours solid C after Rh(acac)(CO)2, by 0.97 eV an atom. The model keeps such atoms on top, for another dose to remove, so a real film may be less pure, or that solid. In the model all sites are alike, and each fragment and top has the best place that was found, so on this face every site can act as the step's edge, and the terraces have no paths of their own. As the precursor lands, a ligand already lets go of much of its hold on the metal, so its binding includes that, and its first barriers aren't those of the whole molecule. Whether a search finds such a form is partly chance, and can make similar precursors' binding differ by over 2 eV. The precursor's carbon has no sink in the model's main runs, so any that stays shuts the face, and limits the growth by assumption. A lack of deposition by the precursor alone, or a window's upper end, is therefore no sign that it's stable. In the other limit, if its carbon can also become graphite with no barrier, which may be too easy, the precursor alone first goes on depositing at 125 °C in rev-vdW-DF2. Only bare C atoms and chains become graphite, so any other fragments can jam the face, and delay that by over 100 K.", "rev-vdW-DF2": 598.0, "r²SCAN+rVV10": 623.0, "optB88-vdW": 598.0, "RPBE": 723.0}, {"member": "Rh(acac)(cod)", "note": "With shared crowding, 598 K. The cycles already deposit from 548 K in rev-vdW-DF2 (solid C), 573 K in r²SCAN+rVV10 (solid C) and 573 K in optB88-vdW (solid C), and only the favouring of that solid keeps this from counting. How much of it would form wasn't calculated. At 375 °C rev-vdW-DF2 favours solid C after Rh(acac)(cod), by 0.79 eV an atom. The model keeps such atoms on top, for another dose to remove, so a real film may be less pure, or that solid. In the model all sites are alike, and each fragment and top has the best place that was found, so on this face every site can act as the step's edge, and the terraces have no paths of their own. As the precursor lands, a ligand already lets go of much of its hold on the metal, so its binding includes that, and its first barriers aren't those of the whole molecule. Whether a search finds such a form is partly chance, and can make similar precursors' binding differ by over 2 eV. The precursor's carbon has no sink in the model's main runs, so any that stays shuts the face, and limits the growth by assumption. A lack of deposition by the precursor alone, or a window's upper end, is therefore no sign that it's stable. In the other limit, if its carbon can also become graphite with no barrier, which may be too easy, the precursor alone first goes on depositing at 275 °C in rev-vdW-DF2. Only bare C atoms and chains become graphite, so any other fragments can jam the face, and delay that by over 100 K.", "rev-vdW-DF2": 623.0, "RPBE": 548.0}, {"member": "Rh(acac)3", "note": "None up to 923 K in RPBE. With shared crowding, 573 K. The cycles already deposit from 498 K in rev-vdW-DF2 (solid C), 523 K in r²SCAN+rVV10 (solid C) and 498 K in optB88-vdW (solid C), and only the favouring of that solid keeps this from counting. How much of it would form wasn't calculated. At 375 °C rev-vdW-DF2 favours solid C after Rh(acac)3, by 0.67 eV an atom. The model keeps such atoms on top, for another dose to remove, so a real film may be less pure, or that solid. In the model all sites are alike, and each fragment and top has the best place that was found, so on this face every site can act as the step's edge, and the terraces have no paths of their own. The precursor's carbon has no sink in the model's main runs, so any that stays shuts the face, and limits the growth by assumption. A lack of deposition by the precursor alone, or a window's upper end, is therefore no sign that it's stable. Only bare C atoms and chains become graphite, so any other fragments can jam the face, and delay that by over 100 K.", "rev-vdW-DF2": 598.0, "r²SCAN+rVV10": 623.0, "optB88-vdW": 598.0}, {"member": "Rh(cod)Cp", "note": "None up to 923 K in RPBE. With shared crowding, 748 K. The cycles already deposit from 573 K in rev-vdW-DF2 (solid C), 598 K in r²SCAN+rVV10 (solid C) and 573 K in optB88-vdW (solid C), and only the favouring of that solid keeps this from counting. How much of it would form wasn't calculated. At 400 °C rev-vdW-DF2 favours solid C after Rh(cod)Cp, by 1.00 eV an atom. The model keeps such atoms on top, for another dose to remove, so a real film may be less pure, or that solid. In the model all sites are alike, and each fragment and top has the best place that was found, so on this face every site can act as the step's edge, and the terraces have no paths of their own. As the precursor lands, a ligand already lets go of much of its hold on the metal, so its binding includes that, and its first barriers aren't those of the whole molecule. Whether a search finds such a form is partly chance, and can make similar precursors' binding differ by over 2 eV. The precursor's carbon has no sink in the model's main runs, so any that stays shuts the face, and limits the growth by assumption. A lack of deposition by the precursor alone, or a window's upper end, is therefore no sign that it's stable. In the other limit, if its carbon can also become graphite with no barrier, which may be too easy, the precursor alone first goes on depositing at 300 °C in rev-vdW-DF2. Only bare C atoms and chains become graphite, so any other fragments can jam the face, and delay that by over 100 K. At 350 to 375 °C in rev-vdW-DF2; 350 to 375 °C in optB88-vdW the cycles don't settle, but swing, and their mean is given. Such swings need the model's uniform layer, and may not be real."}, {"member": "Rh(hfac)(CO)2", "note": "With shared crowding, 748 K. The cycles already deposit from 498 K in rev-vdW-DF2 (solid C), 548 K in r²SCAN+rVV10 (solid C), 473 K in optB88-vdW (solid C) and 423 K in RPBE (solid C), and only the favouring of that solid keeps this from counting. How much of it would form wasn't calculated. At 350 °C rev-vdW-DF2 favours solid RhF3 after Rh(hfac)(CO)2, by 0.09 eV an atom. The model keeps such atoms on top, for another dose to remove, so a real film may be less pure, or that solid. In the model all sites are alike, and each fragment and top has the best place that was found, so on this face every site can act as the step's edge, and the terraces have no paths of their own. As the precursor lands, a ligand already lets go of much of its hold on the metal, so its binding includes that, and its first barriers aren't those of the whole molecule. Whether a search finds such a form is partly chance, and can make similar precursors' binding differ by over 2 eV. The precursor's carbon has no sink in the model's main runs, so any that stays shuts the face, and limits the growth by assumption. A lack of deposition by the precursor alone, or a window's upper end, is therefore no sign that it's stable. In the other limit, if its carbon can also become graphite with no barrier, which may be too easy, the precursor alone still stops up to 650 °C in rev-vdW-DF2. Other residues, or fragments that don't reach bare C, can still shut the face, so that is no sign of stability either. At 325 °C in r²SCAN+rVV10; 325 °C in RPBE the cycles don't settle, but swing, and their mean is given. Such swings need the model's uniform layer, and may not be real.", "rev-vdW-DF2": 573.0, "optB88-vdW": 548.0, "RPBE": 448.0}, {"member": "RhCp(CO)2", "note": "With shared crowding, none. How much of it would form wasn't calculated. In the model all sites are alike, and each fragment and top has the best place that was found, so on this face every site can act as the step's edge, and the terraces have no paths of their own. As the precursor lands, a ligand already lets go of much of its hold on the metal, so its binding includes that, and its first barriers aren't those of the whole molecule. Whether a search finds such a form is partly chance, and can make similar precursors' binding differ by over 2 eV. The precursor's carbon has no sink in the model's main runs, so any that stays shuts the face, and limits the growth by assumption. A lack of deposition by the precursor alone, or a window's upper end, is therefore no sign that it's stable. In the other limit, if its carbon can also become graphite with no barrier, which may be too easy, the precursor alone first goes on depositing at 350 °C in rev-vdW-DF2. Only bare C atoms and chains become graphite, so any other fragments can jam the face, and delay that by over 100 K.", "rev-vdW-DF2": 698.0, "RPBE": 898.0}, {"member": "[RhCl(CO)2]2", "note": "Perhaps lower in rev-vdW-DF2. With shared crowding, 448 K. In the model all sites are alike, and each fragment and top has the best place that was found, so on this face every site can act as the step's edge, and the terraces have no paths of their own. The precursor's carbon has no sink in the model's main runs, so any that stays shuts the face, and limits the growth by assumption. A lack of deposition by the precursor alone, or a window's upper end, is therefore no sign that it's stable. In the other limit, if its carbon can also become graphite with no barrier, which may be too easy, the precursor alone first goes on depositing at 175 °C in rev-vdW-DF2. Only bare C atoms and chains become graphite, so any other fragments can jam the face, and delay that by over 100 K. RhCl3 (which is assumed to be as volatile as RhI3) leaves as fast as its vapour pressure in the model allows at 475 to 575 °C in rev-vdW-DF2; 550 to 650 °C in r²SCAN+rVV10; 525 to 650 °C in optB88-vdW. That rate is an upper bound, and the pressure can be several powers of ten off, so any etching, onset or end of growth there is unsure. Only thresholds tell the two apart, so it may still rise in step with the dose.", "rev-vdW-DF2": 323.0, "r²SCAN+rVV10": 348.0, "optB88-vdW": 473.0, "RPBE": 423.0}, {"member": "[RhCl(PF3)2]2", "note": "Perhaps lower in r²SCAN+rVV10. With shared crowding, 573 K. In the model all sites are alike, and each fragment and top has the best place that was found, so on this face every site can act as the step's edge, and the terraces have no paths of their own. RhCl3 (which is assumed to be as volatile as RhI3) leaves as fast as its vapour pressure in the model allows at 550 to 625 °C in r²SCAN+rVV10; 525 to 550 °C in optB88-vdW. That rate is an upper bound, and the pressure can be several powers of ten off, so any etching, onset or end of growth there is unsure. At 150 °C in optB88-vdW; 250 to 325 °C in RPBE the face grows under a layer of RhCl3*, whose volatility is assumed and whose size is rough, so that growth may be false.", "rev-vdW-DF2": 348.0, "r²SCAN+rVV10": 323.0, "optB88-vdW": 348.0, "RPBE": 523.0}]}, {"quantity": "the lowest temperature at which the precursor by itself goes on depositing its metal, or a carbide, nitride, oxide or phosphide of it, in K", "methods_and_checks": ["Our own mean-field simulations of thermal ALD on one face of the film, every 25 °C from 50 to 650 °C, with rate constants from plane-wave DFT: rev-vdW-DF2's structures and vibrations, and each functional's single points. Doses are 10 Pa of the precursor for 2 s and 100 Pa of each co-reactant for 10 s. optB88-vdW is close kin to rev-vdW-DF2, and RPBE has no dispersion, which can give a molecule a false barrier to landing. The model has only the film's own surface and buries free carbon only where a quantity says so, so it can miss the decomposition that ends a real window. It assumes that by-products never return, so that an uphill cycle can run, that a dose of Si or B limits itself, and that just one layer of a compound film can react in a cycle, and mixes freely. It also assumes that H and a co-reactant's own species don't crowd the precursor's, though in DFT's layers they do. Many windows rest on that, so a note gives rev-vdW-DF2's value with shared crowding where it differs. Each cycle has its own list of steps, whose choice can change a carbon-bearing precursor's growth hundreds of times, and decide whether there is any. A full layer can jam, since a step's products need their whole size in it, which can give a false lack of growth. Growth counts as the film's where it's near its composition, the precursor doesn't go on depositing with its residues, and no one foreign solid stays favoured, with over one atom a nm² of its foreign elements on the face, through all the doses (in unlimited growth, the precursor's) of the last cycle, or of most of the last ones where they swing. One usually is after some dose, so a real film may be impure. Growth doesn't count as self-limited where a longer dose of the precursor, or of a co-reactant with Al or Zn, was found to raise the deposit steeply, to several layers. All four functionals put every checked deposition from a halide, a carbonyl or RuO4 too far uphill, by about half of its enthalpy's mean size, so a lack of growth, or etching, may be false even where they agree. This model missed our pass mark against published processes (70% of each outcome right, and temperatures within 50 K, better than guessing their median and 75% in order). So did an earlier version, whose cases guided its changes. It ran at its own doses, on flat faces, and is fitted to no case, but wasn't built blind to any. Growth counted, self-limited or not, at any temperature that the paper tried, unless one foreign solid stayed favoured. The figures are rev-vdW-DF2's. Its new cases are too few for a pass. Of 6 processes that grew the metal, it grew it in 3, but all of those are just old cases with one more dose. In 6 that grew an oxide or a nitride, it grew no metal, but nothing else either. For 7 precursors, its temperatures of decomposition were a mean 219 K from the published ones (42% of the absolute temperature; +162 K with its sign), or 120 K (23%; +40 K) if their carbon can become graphite, against 85 K for guessing their median. Many of the published ones are only upper bounds, and one is disputed. On the old cases, which are no test of the changes, it grew the metal in 19 of the 24 that did (RPBE in 4, and rev-vdW-DF2 in 2 if every adsorbate crowds every other), and wrongly in 3 of the 11 that didn't. It was off by 78 K (16%; +58 K) in 18 lowest reported temperatures of growth, against 47 K for guessing, and by 267 K (50%; +255 K) in 8 of decomposition, or 126 K (24%; +37 K) with graphite, against 86 K. Temperatures outside 50 to 650 °C count as those ends, and without graphite 9 of the 15 precursors didn't decompose below 650 °C. Most of the processes that grew the metal burn the ligands of Ru, Rh or Ir, and none confirms the model's growth from a chloride, or of a silicide or an aluminide. The model also missed our pass mark on published processes for Co, Cu, Ni, Pt, W and four nitrides, with no silicide or aluminide among them. They were listed beforehand, but the model was then changed after runs on closely related cycles, and a few weren't calculated. In rev-vdW-DF2 it grew the metal in 13 of 15 that did (7 if every adsorbate crowds every other, and 4 in RPBE), though two of those were only a Cu precursor's own decomposition. The count stayed at 13 until more of nitrogen's steps were added, which made it 14, but that came after these results had been seen, so the gain is no test. It grew the metal in just 2 of 12 more that had been set aside as poorer tests. It grew a conducting nitride in 2 of 10 that did, and only from 450 °C. Of 28 that gave an oxide, another nitride or nothing, it wrongly grew the conductor in 11 (4 with that crowding), and nothing in 14. With O₂ or O₃ as the only co-reactant, all 12 processes of Co, Cu, Ni and W really gave oxides, but it gave the metal in 7. It was off by a mean 122 K (23% of the absolute temperature; +89 K with its sign) in 11 lowest reported temperatures of growth, most of all on the nitrides, against 79 K for guessing their median. In 11 temperatures of decomposition, many only bounds and none on Cu or Ni, it was off by 264 K (51%; +264 K), or 135 K (26%; +84 K) with graphite, against 66 K. Those figures count as 650 °C the 2 that didn't grow below that, and the 7 that didn't decompose (1 with graphite)."], "members": [{"member": "Rh(C2H4)2(acac)", "note": "No temperature can be given in rev-vdW-DF2, r²SCAN+rVV10, optB88-vdW and RPBE. In the model all sites are alike, and each fragment and top has the best place that was found, so on this face every site can act as the step's edge, and the terraces have no paths of their own. The precursor's carbon has no sink in the model's main runs, so any that stays shuts the face, and limits the growth by assumption. A lack of deposition by the precursor alone, or a window's upper end, is therefore no sign that it's stable. In the other limit, if its carbon can also become graphite with no barrier, which may be too easy, the precursor alone first goes on depositing at 150 °C in rev-vdW-DF2. Only bare C atoms and chains become graphite, so any other fragments can jam the face, and delay that by over 100 K."}, {"member": "Rh(C2H4)2Cp", "note": "No temperature can be given in rev-vdW-DF2, r²SCAN+rVV10, optB88-vdW and RPBE. In the model all sites are alike, and each fragment and top has the best place that was found, so on this face every site can act as the step's edge, and the terraces have no paths of their own. As the precursor lands, a ligand already lets go of much of its hold on the metal, so its binding includes that, and its first barriers aren't those of the whole molecule. Whether a search finds such a form is partly chance, and can make similar precursors' binding differ by over 2 eV. The precursor's carbon has no sink in the model's main runs, so any that stays shuts the face, and limits the growth by assumption. A lack of deposition by the precursor alone, or a window's upper end, is therefore no sign that it's stable. In the other limit, if its carbon can also become graphite with no barrier, which may be too easy, the precursor alone first goes on depositing at 325 °C in rev-vdW-DF2. Only bare C atoms and chains become graphite, so any other fragments can jam the face, and delay that by over 100 K."}, {"member": "Rh(CH2CHCH2)(CO)2", "note": "With shared crowding, 523 K. In the model all sites are alike, and each fragment and top has the best place that was found, so on this face every site can act as the step's edge, and the terraces have no paths of their own. As the precursor lands, a ligand already lets go of much of its hold on the metal, so its binding includes that, and its first barriers aren't those of the whole molecule. Whether a search finds such a form is partly chance, and can make similar precursors' binding differ by over 2 eV. The precursor's carbon has no sink in the model's main runs, so any that stays shuts the face, and limits the growth by assumption. A lack of deposition by the precursor alone, or a window's upper end, is therefore no sign that it's stable. Only bare C atoms and chains become graphite, so any other fragments can jam the face, and delay that by over 100 K.", "rev-vdW-DF2": 723.0, "r²SCAN+rVV10": 748.0, "optB88-vdW": 548.0, "RPBE": 723.0}, {"member": "Rh(CH2CHCH2)3", "note": "No temperature can be given in rev-vdW-DF2, r²SCAN+rVV10, optB88-vdW and RPBE. With shared crowding, 873 K. In the model all sites are alike, and each fragment and top has the best place that was found, so on this face every site can act as the step's edge, and the terraces have no paths of their own. As the precursor lands, a ligand already lets go of much of its hold on the metal, so its binding includes that, and its first barriers aren't those of the whole molecule. Whether a search finds such a form is partly chance, and can make similar precursors' binding differ by over 2 eV. The precursor's carbon has no sink in the model's main runs, so any that stays shuts the face, and limits the growth by assumption. A lack of deposition by the precursor alone, or a window's upper end, is therefore no sign that it's stable. In the other limit, if its carbon can also become graphite with no barrier, which may be too easy, the precursor alone first goes on depositing at 225 °C in rev-vdW-DF2. Only bare C atoms and chains become graphite, so any other fragments can jam the face, and delay that by over 100 K."}, {"member": "Rh(CH2CHCHCH2)Cp", "note": "No temperature can be given in rev-vdW-DF2, r²SCAN+rVV10, optB88-vdW and RPBE. In the model all sites are alike, and each fragment and top has the best place that was found, so on this face every site can act as the step's edge, and the terraces have no paths of their own. As the precursor lands, a ligand already lets go of much of its hold on the metal, so its binding includes that, and its first barriers aren't those of the whole molecule. Whether a search finds such a form is partly chance, and can make similar precursors' binding differ by over 2 eV. The precursor's carbon has no sink in the model's main runs, so any that stays shuts the face, and limits the growth by assumption. A lack of deposition by the precursor alone, or a window's upper end, is therefore no sign that it's stable. In the other limit, if its carbon can also become graphite with no barrier, which may be too easy, the precursor alone first goes on depositing at 325 °C in rev-vdW-DF2. Only bare C atoms and chains become graphite, so any other fragments can jam the face, and delay that by over 100 K."}, {"member": "Rh(EtCp)(chd)", "note": "No temperature can be given in rev-vdW-DF2, r²SCAN+rVV10 and optB88-vdW. Perhaps lower in RPBE. At 450 to 650 °C in RPBE the deposit rises in step with the precursor's dose, though the precursor alone deposits almost nothing. That run has only the shared steps, and may crowd the precursor's own O, N or Si differently, so either result may be false. In the model all sites are alike, and each fragment and top has the best place that was found, so on this face every site can act as the step's edge, and the terraces have no paths of their own. As the precursor lands, a ligand already lets go of much of its hold on the metal, so its binding includes that, and its first barriers aren't those of the whole molecule. Whether a search finds such a form is partly chance, and can make similar precursors' binding differ by over 2 eV. The precursor's carbon has no sink in the model's main runs, so any that stays shuts the face, and limits the growth by assumption. A lack of deposition by the precursor alone, or a window's upper end, is therefore no sign that it's stable. In the other limit, if its carbon can also become graphite with no barrier, which may be too easy, the precursor alone first goes on depositing at 275 °C in rev-vdW-DF2. Only bare C atoms and chains become graphite, so any other fragments can jam the face, and delay that by over 100 K.", "RPBE": 323.0}, {"member": "Rh(EtCp)(cod)", "note": "No temperature can be given in rev-vdW-DF2, r²SCAN+rVV10, optB88-vdW and RPBE. In the model all sites are alike, and each fragment and top has the best place that was found, so on this face every site can act as the step's edge, and the terraces have no paths of their own. As the precursor lands, a ligand already lets go of much of its hold on the metal, so its binding includes that, and its first barriers aren't those of the whole molecule. Whether a search finds such a form is partly chance, and can make similar precursors' binding differ by over 2 eV. The precursor's carbon has no sink in the model's main runs, so any that stays shuts the face, and limits the growth by assumption. A lack of deposition by the precursor alone, or a window's upper end, is therefore no sign that it's stable. In the other limit, if its carbon can also become graphite with no barrier, which may be too easy, the precursor alone first goes on depositing at 275 °C in rev-vdW-DF2. Only bare C atoms and chains become graphite, so any other fragments can jam the face, and delay that by over 100 K."}, {"member": "Rh(MeCp)(chd)", "note": "No temperature can be given in r²SCAN+rVV10 and RPBE. Perhaps lower in optB88-vdW. With shared crowding, 323 K. At 475 °C in optB88-vdW the deposit rises in step with the precursor's dose, though the precursor alone deposits almost nothing. That run has only the shared steps, and may crowd the precursor's own O, N or Si differently, so either result may be false. In the model all sites are alike, and each fragment and top has the best place that was found, so on this face every site can act as the step's edge, and the terraces have no paths of their own. As the precursor lands, a ligand already lets go of much of its hold on the metal, so its binding includes that, and its first barriers aren't those of the whole molecule. Whether a search finds such a form is partly chance, and can make similar precursors' binding differ by over 2 eV. The precursor's carbon has no sink in the model's main runs, so any that stays shuts the face, and limits the growth by assumption. A lack of deposition by the precursor alone, or a window's upper end, is therefore no sign that it's stable. In the other limit, if its carbon can also become graphite with no barrier, which may be too easy, the precursor alone first goes on depositing at 100 °C in rev-vdW-DF2. Only bare C atoms and chains become graphite, so any other fragments can jam the face, and delay that by over 100 K.", "rev-vdW-DF2": 448.0, "optB88-vdW": 323.0}, {"member": "Rh(acac)(CO)2", "note": "No temperature can be given in rev-vdW-DF2, r²SCAN+rVV10, optB88-vdW and RPBE. In the model all sites are alike, and each fragment and top has the best place that was found, so on this face every site can act as the step's edge, and the terraces have no paths of their own. As the precursor lands, a ligand already lets go of much of its hold on the metal, so its binding includes that, and its first barriers aren't those of the whole molecule. Whether a search finds such a form is partly chance, and can make similar precursors' binding differ by over 2 eV. The precursor's carbon has no sink in the model's main runs, so any that stays shuts the face, and limits the growth by assumption. A lack of deposition by the precursor alone, or a window's upper end, is therefore no sign that it's stable. In the other limit, if its carbon can also become graphite with no barrier, which may be too easy, the precursor alone first goes on depositing at 125 °C in rev-vdW-DF2. Only bare C atoms and chains become graphite, so any other fragments can jam the face, and delay that by over 100 K."}, {"member": "Rh(acac)(cod)", "note": "No temperature can be given in rev-vdW-DF2, r²SCAN+rVV10, optB88-vdW and RPBE. In the model all sites are alike, and each fragment and top has the best place that was found, so on this face every site can act as the step's edge, and the terraces have no paths of their own. As the precursor lands, a ligand already lets go of much of its hold on the metal, so its binding includes that, and its first barriers aren't those of the whole molecule. Whether a search finds such a form is partly chance, and can make similar precursors' binding differ by over 2 eV. The precursor's carbon has no sink in the model's main runs, so any that stays shuts the face, and limits the growth by assumption. A lack of deposition by the precursor alone, or a window's upper end, is therefore no sign that it's stable. In the other limit, if its carbon can also become graphite with no barrier, which may be too easy, the precursor alone first goes on depositing at 275 °C in rev-vdW-DF2. Only bare C atoms and chains become graphite, so any other fragments can jam the face, and delay that by over 100 K."}, {"member": "Rh(acac)3", "note": "No temperature can be given in rev-vdW-DF2, r²SCAN+rVV10, optB88-vdW and RPBE. In the model all sites are alike, and each fragment and top has the best place that was found, so on this face every site can act as the step's edge, and the terraces have no paths of their own. The precursor's carbon has no sink in the model's main runs, so any that stays shuts the face, and limits the growth by assumption. A lack of deposition by the precursor alone, or a window's upper end, is therefore no sign that it's stable. Only bare C atoms and chains become graphite, so any other fragments can jam the face, and delay that by over 100 K."}, {"member": "Rh(cod)Cp", "note": "No temperature can be given in rev-vdW-DF2, r²SCAN+rVV10, optB88-vdW and RPBE. In the model all sites are alike, and each fragment and top has the best place that was found, so on this face every site can act as the step's edge, and the terraces have no paths of their own. As the precursor lands, a ligand already lets go of much of its hold on the metal, so its binding includes that, and its first barriers aren't those of the whole molecule. Whether a search finds such a form is partly chance, and can make similar precursors' binding differ by over 2 eV. The precursor's carbon has no sink in the model's main runs, so any that stays shuts the face, and limits the growth by assumption. A lack of deposition by the precursor alone, or a window's upper end, is therefore no sign that it's stable. In the other limit, if its carbon can also become graphite with no barrier, which may be too easy, the precursor alone first goes on depositing at 300 °C in rev-vdW-DF2. Only bare C atoms and chains become graphite, so any other fragments can jam the face, and delay that by over 100 K."}, {"member": "Rh(hfac)(CO)2", "note": "No temperature can be given in rev-vdW-DF2, r²SCAN+rVV10, optB88-vdW and RPBE. In the model all sites are alike, and each fragment and top has the best place that was found, so on this face every site can act as the step's edge, and the terraces have no paths of their own. As the precursor lands, a ligand already lets go of much of its hold on the metal, so its binding includes that, and its first barriers aren't those of the whole molecule. Whether a search finds such a form is partly chance, and can make similar precursors' binding differ by over 2 eV. The precursor's carbon has no sink in the model's main runs, so any that stays shuts the face, and limits the growth by assumption. A lack of deposition by the precursor alone, or a window's upper end, is therefore no sign that it's stable. In the other limit, if its carbon can also become graphite with no barrier, which may be too easy, the precursor alone still stops up to 650 °C in rev-vdW-DF2. Other residues, or fragments that don't reach bare C, can still shut the face, so that is no sign of stability either."}, {"member": "RhCp(CO)2", "note": "No temperature can be given in rev-vdW-DF2, r²SCAN+rVV10, optB88-vdW and RPBE. With shared crowding, 698 K. In the model all sites are alike, and each fragment and top has the best place that was found, so on this face every site can act as the step's edge, and the terraces have no paths of their own. As the precursor lands, a ligand already lets go of much of its hold on the metal, so its binding includes that, and its first barriers aren't those of the whole molecule. Whether a search finds such a form is partly chance, and can make similar precursors' binding differ by over 2 eV. The precursor's carbon has no sink in the model's main runs, so any that stays shuts the face, and limits the growth by assumption. A lack of deposition by the precursor alone, or a window's upper end, is therefore no sign that it's stable. In the other limit, if its carbon can also become graphite with no barrier, which may be too easy, the precursor alone first goes on depositing at 350 °C in rev-vdW-DF2. Only bare C atoms and chains become graphite, so any other fragments can jam the face, and delay that by over 100 K."}, {"member": "[RhCl(CO)2]2", "note": "In the model all sites are alike, and each fragment and top has the best place that was found, so on this face every site can act as the step's edge, and the terraces have no paths of their own. The precursor's carbon has no sink in the model's main runs, so any that stays shuts the face, and limits the growth by assumption. A lack of deposition by the precursor alone, or a window's upper end, is therefore no sign that it's stable. In the other limit, if its carbon can also become graphite with no barrier, which may be too easy, the precursor alone first goes on depositing at 175 °C in rev-vdW-DF2. Only bare C atoms and chains become graphite, so any other fragments can jam the face, and delay that by over 100 K. RhCl3 (which is assumed to be as volatile as RhI3) leaves as fast as its vapour pressure in the model allows at 475 to 575 °C in rev-vdW-DF2; 550 to 650 °C in r²SCAN+rVV10; 525 to 650 °C in optB88-vdW. That rate is an upper bound, and the pressure can be several powers of ten off, so any etching, onset or end of growth there is unsure.", "rev-vdW-DF2": 448.0, "r²SCAN+rVV10": 498.0, "optB88-vdW": 473.0, "RPBE": 423.0}, {"member": "[RhCl(PF3)2]2", "note": "In the model all sites are alike, and each fragment and top has the best place that was found, so on this face every site can act as the step's edge, and the terraces have no paths of their own. RhCl3 (which is assumed to be as volatile as RhI3) leaves as fast as its vapour pressure in the model allows at 550 to 625 °C in r²SCAN+rVV10; 525 to 550 °C in optB88-vdW. That rate is an upper bound, and the pressure can be several powers of ten off, so any etching, onset or end of growth there is unsure.", "rev-vdW-DF2": 573.0, "optB88-vdW": 573.0, "RPBE": 523.0}]}, {"quantity": "the lowest temperature at which one dose of the precursor by itself leaves a C atom a nm² in broken ligands, in K", "methods_and_checks": ["Our own mean-field simulations of thermal ALD on one face of the film, every 25 °C from 50 to 650 °C, with rate constants from plane-wave DFT: rev-vdW-DF2's structures and vibrations, and each functional's single points. Doses are 10 Pa of the precursor for 2 s and 100 Pa of each co-reactant for 10 s. optB88-vdW is close kin to rev-vdW-DF2, and RPBE has no dispersion, which can give a molecule a false barrier to landing. The model has only the film's own surface and buries free carbon only where a quantity says so, so it can miss the decomposition that ends a real window. It assumes that by-products never return, so that an uphill cycle can run, that a dose of Si or B limits itself, and that just one layer of a compound film can react in a cycle, and mixes freely. It also assumes that H and a co-reactant's own species don't crowd the precursor's, though in DFT's layers they do. Many windows rest on that, so a note gives rev-vdW-DF2's value with shared crowding where it differs. Each cycle has its own list of steps, whose choice can change a carbon-bearing precursor's growth hundreds of times, and decide whether there is any. A full layer can jam, since a step's products need their whole size in it, which can give a false lack of growth. Growth counts as the film's where it's near its composition, the precursor doesn't go on depositing with its residues, and no one foreign solid stays favoured, with over one atom a nm² of its foreign elements on the face, through all the doses (in unlimited growth, the precursor's) of the last cycle, or of most of the last ones where they swing. One usually is after some dose, so a real film may be impure. Growth doesn't count as self-limited where a longer dose of the precursor, or of a co-reactant with Al or Zn, was found to raise the deposit steeply, to several layers. All four functionals put every checked deposition from a halide, a carbonyl or RuO4 too far uphill, by about half of its enthalpy's mean size, so a lack of growth, or etching, may be false even where they agree. This model missed our pass mark against published processes (70% of each outcome right, and temperatures within 50 K, better than guessing their median and 75% in order). So did an earlier version, whose cases guided its changes. It ran at its own doses, on flat faces, and is fitted to no case, but wasn't built blind to any. Growth counted, self-limited or not, at any temperature that the paper tried, unless one foreign solid stayed favoured. The figures are rev-vdW-DF2's. Its new cases are too few for a pass. Of 6 processes that grew the metal, it grew it in 3, but all of those are just old cases with one more dose. In 6 that grew an oxide or a nitride, it grew no metal, but nothing else either. For 7 precursors, its temperatures of decomposition were a mean 219 K from the published ones (42% of the absolute temperature; +162 K with its sign), or 120 K (23%; +40 K) if their carbon can become graphite, against 85 K for guessing their median. Many of the published ones are only upper bounds, and one is disputed. On the old cases, which are no test of the changes, it grew the metal in 19 of the 24 that did (RPBE in 4, and rev-vdW-DF2 in 2 if every adsorbate crowds every other), and wrongly in 3 of the 11 that didn't. It was off by 78 K (16%; +58 K) in 18 lowest reported temperatures of growth, against 47 K for guessing, and by 267 K (50%; +255 K) in 8 of decomposition, or 126 K (24%; +37 K) with graphite, against 86 K. Temperatures outside 50 to 650 °C count as those ends, and without graphite 9 of the 15 precursors didn't decompose below 650 °C. Most of the processes that grew the metal burn the ligands of Ru, Rh or Ir, and none confirms the model's growth from a chloride, or of a silicide or an aluminide. The model also missed our pass mark on published processes for Co, Cu, Ni, Pt, W and four nitrides, with no silicide or aluminide among them. They were listed beforehand, but the model was then changed after runs on closely related cycles, and a few weren't calculated. In rev-vdW-DF2 it grew the metal in 13 of 15 that did (7 if every adsorbate crowds every other, and 4 in RPBE), though two of those were only a Cu precursor's own decomposition. The count stayed at 13 until more of nitrogen's steps were added, which made it 14, but that came after these results had been seen, so the gain is no test. It grew the metal in just 2 of 12 more that had been set aside as poorer tests. It grew a conducting nitride in 2 of 10 that did, and only from 450 °C. Of 28 that gave an oxide, another nitride or nothing, it wrongly grew the conductor in 11 (4 with that crowding), and nothing in 14. With O₂ or O₃ as the only co-reactant, all 12 processes of Co, Cu, Ni and W really gave oxides, but it gave the metal in 7. It was off by a mean 122 K (23% of the absolute temperature; +89 K with its sign) in 11 lowest reported temperatures of growth, most of all on the nitrides, against 79 K for guessing their median. In 11 temperatures of decomposition, many only bounds and none on Cu or Ni, it was off by 264 K (51%; +264 K), or 135 K (26%; +84 K) with graphite, against 66 K. Those figures count as 650 °C the 2 that didn't grow below that, and the 7 that didn't decompose (1 with graphite)."], "members": [{"member": "Rh(C2H4)2(acac)", "note": "None up to 923 K in RPBE. Perhaps lower in rev-vdW-DF2, r²SCAN+rVV10 and optB88-vdW. In the model all sites are alike, and each fragment and top has the best place that was found, so on this face every site can act as the step's edge, and the terraces have no paths of their own. The precursor's carbon has no sink in the model's main runs, so any that stays shuts the face, and limits the growth by assumption. A lack of deposition by the precursor alone, or a window's upper end, is therefore no sign that it's stable. In the other limit, if its carbon can also become graphite with no barrier, which may be too easy, the precursor alone first goes on depositing at 150 °C in rev-vdW-DF2. Only bare C atoms and chains become graphite, so any other fragments can jam the face, and delay that by over 100 K.", "rev-vdW-DF2": 323.0, "r²SCAN+rVV10": 323.0, "optB88-vdW": 323.0}, {"member": "Rh(C2H4)2Cp", "note": "Perhaps lower in rev-vdW-DF2, r²SCAN+rVV10, optB88-vdW and RPBE. In the model all sites are alike, and each fragment and top has the best place that was found, so on this face every site can act as the step's edge, and the terraces have no paths of their own. As the precursor lands, a ligand already lets go of much of its hold on the metal, so its binding includes that, and its first barriers aren't those of the whole molecule. Whether a search finds such a form is partly chance, and can make similar precursors' binding differ by over 2 eV. The precursor's carbon has no sink in the model's main runs, so any that stays shuts the face, and limits the growth by assumption. A lack of deposition by the precursor alone, or a window's upper end, is therefore no sign that it's stable. In the other limit, if its carbon can also become graphite with no barrier, which may be too easy, the precursor alone first goes on depositing at 325 °C in rev-vdW-DF2. Only bare C atoms and chains become graphite, so any other fragments can jam the face, and delay that by over 100 K.", "rev-vdW-DF2": 323.0, "r²SCAN+rVV10": 323.0, "optB88-vdW": 323.0, "RPBE": 323.0}, {"member": "Rh(CH2CHCH2)(CO)2", "note": "Perhaps lower in rev-vdW-DF2, r²SCAN+rVV10, optB88-vdW and RPBE. In the model all sites are alike, and each fragment and top has the best place that was found, so on this face every site can act as the step's edge, and the terraces have no paths of their own. As the precursor lands, a ligand already lets go of much of its hold on the metal, so its binding includes that, and its first barriers aren't those of the whole molecule. Whether a search finds such a form is partly chance, and can make similar precursors' binding differ by over 2 eV. The precursor's carbon has no sink in the model's main runs, so any that stays shuts the face, and limits the growth by assumption. A lack of deposition by the precursor alone, or a window's upper end, is therefore no sign that it's stable. Only bare C atoms and chains become graphite, so any other fragments can jam the face, and delay that by over 100 K.", "rev-vdW-DF2": 323.0, "r²SCAN+rVV10": 323.0, "optB88-vdW": 323.0, "RPBE": 323.0}, {"member": "Rh(CH2CHCH2)3", "note": "Perhaps lower in rev-vdW-DF2, r²SCAN+rVV10, optB88-vdW and RPBE. In the model all sites are alike, and each fragment and top has the best place that was found, so on this face every site can act as the step's edge, and the terraces have no paths of their own. As the precursor lands, a ligand already lets go of much of its hold on the metal, so its binding includes that, and its first barriers aren't those of the whole molecule. Whether a search finds such a form is partly chance, and can make similar precursors' binding differ by over 2 eV. The precursor's carbon has no sink in the model's main runs, so any that stays shuts the face, and limits the growth by assumption. A lack of deposition by the precursor alone, or a window's upper end, is therefore no sign that it's stable. In the other limit, if its carbon can also become graphite with no barrier, which may be too easy, the precursor alone first goes on depositing at 225 °C in rev-vdW-DF2. Only bare C atoms and chains become graphite, so any other fragments can jam the face, and delay that by over 100 K.", "rev-vdW-DF2": 323.0, "r²SCAN+rVV10": 323.0, "optB88-vdW": 323.0, "RPBE": 323.0}, {"member": "Rh(CH2CHCHCH2)Cp", "note": "Perhaps lower in rev-vdW-DF2, r²SCAN+rVV10 and optB88-vdW. In the model all sites are alike, and each fragment and top has the best place that was found, so on this face every site can act as the step's edge, and the terraces have no paths of their own. As the precursor lands, a ligand already lets go of much of its hold on the metal, so its binding includes that, and its first barriers aren't those of the whole molecule. Whether a search finds such a form is partly chance, and can make similar precursors' binding differ by over 2 eV. The precursor's carbon has no sink in the model's main runs, so any that stays shuts the face, and limits the growth by assumption. A lack of deposition by the precursor alone, or a window's upper end, is therefore no sign that it's stable. In the other limit, if its carbon can also become graphite with no barrier, which may be too easy, the precursor alone first goes on depositing at 325 °C in rev-vdW-DF2. Only bare C atoms and chains become graphite, so any other fragments can jam the face, and delay that by over 100 K.", "rev-vdW-DF2": 323.0, "r²SCAN+rVV10": 323.0, "optB88-vdW": 323.0, "RPBE": 348.0}, {"member": "Rh(EtCp)(chd)", "note": "Perhaps lower in rev-vdW-DF2, r²SCAN+rVV10, optB88-vdW and RPBE. At 450 to 650 °C in RPBE the deposit rises in step with the precursor's dose, though the precursor alone deposits almost nothing. That run has only the shared steps, and may crowd the precursor's own O, N or Si differently, so either result may be false. In the model all sites are alike, and each fragment and top has the best place that was found, so on this face every site can act as the step's edge, and the terraces have no paths of their own. As the precursor lands, a ligand already lets go of much of its hold on the metal, so its binding includes that, and its first barriers aren't those of the whole molecule. Whether a search finds such a form is partly chance, and can make similar precursors' binding differ by over 2 eV. The precursor's carbon has no sink in the model's main runs, so any that stays shuts the face, and limits the growth by assumption. A lack of deposition by the precursor alone, or a window's upper end, is therefore no sign that it's stable. In the other limit, if its carbon can also become graphite with no barrier, which may be too easy, the precursor alone first goes on depositing at 275 °C in rev-vdW-DF2. Only bare C atoms and chains become graphite, so any other fragments can jam the face, and delay that by over 100 K.", "rev-vdW-DF2": 323.0, "r²SCAN+rVV10": 323.0, "optB88-vdW": 323.0, "RPBE": 323.0}, {"member": "Rh(EtCp)(cod)", "note": "None up to 923 K in RPBE. Perhaps lower in rev-vdW-DF2, r²SCAN+rVV10 and optB88-vdW. In the model all sites are alike, and each fragment and top has the best place that was found, so on this face every site can act as the step's edge, and the terraces have no paths of their own. As the precursor lands, a ligand already lets go of much of its hold on the metal, so its binding includes that, and its first barriers aren't those of the whole molecule. Whether a search finds such a form is partly chance, and can make similar precursors' binding differ by over 2 eV. The precursor's carbon has no sink in the model's main runs, so any that stays shuts the face, and limits the growth by assumption. A lack of deposition by the precursor alone, or a window's upper end, is therefore no sign that it's stable. In the other limit, if its carbon can also become graphite with no barrier, which may be too easy, the precursor alone first goes on depositing at 275 °C in rev-vdW-DF2. Only bare C atoms and chains become graphite, so any other fragments can jam the face, and delay that by over 100 K.", "rev-vdW-DF2": 323.0, "r²SCAN+rVV10": 323.0, "optB88-vdW": 323.0}, {"member": "Rh(MeCp)(chd)", "note": "Perhaps lower in rev-vdW-DF2, r²SCAN+rVV10, optB88-vdW and RPBE. At 475 °C in optB88-vdW the deposit rises in step with the precursor's dose, though the precursor alone deposits almost nothing. That run has only the shared steps, and may crowd the precursor's own O, N or Si differently, so either result may be false. In the model all sites are alike, and each fragment and top has the best place that was found, so on this face every site can act as the step's edge, and the terraces have no paths of their own. As the precursor lands, a ligand already lets go of much of its hold on the metal, so its binding includes that, and its first barriers aren't those of the whole molecule. Whether a search finds such a form is partly chance, and can make similar precursors' binding differ by over 2 eV. The precursor's carbon has no sink in the model's main runs, so any that stays shuts the face, and limits the growth by assumption. A lack of deposition by the precursor alone, or a window's upper end, is therefore no sign that it's stable. In the other limit, if its carbon can also become graphite with no barrier, which may be too easy, the precursor alone first goes on depositing at 100 °C in rev-vdW-DF2. Only bare C atoms and chains become graphite, so any other fragments can jam the face, and delay that by over 100 K.", "rev-vdW-DF2": 323.0, "r²SCAN+rVV10": 323.0, "optB88-vdW": 323.0, "RPBE": 323.0}, {"member": "Rh(acac)(CO)2", "note": "Perhaps lower in rev-vdW-DF2, r²SCAN+rVV10, optB88-vdW and RPBE. In the model all sites are alike, and each fragment and top has the best place that was found, so on this face every site can act as the step's edge, and the terraces have no paths of their own. As the precursor lands, a ligand already lets go of much of its hold on the metal, so its binding includes that, and its first barriers aren't those of the whole molecule. Whether a search finds such a form is partly chance, and can make similar precursors' binding differ by over 2 eV. The precursor's carbon has no sink in the model's main runs, so any that stays shuts the face, and limits the growth by assumption. A lack of deposition by the precursor alone, or a window's upper end, is therefore no sign that it's stable. In the other limit, if its carbon can also become graphite with no barrier, which may be too easy, the precursor alone first goes on depositing at 125 °C in rev-vdW-DF2. Only bare C atoms and chains become graphite, so any other fragments can jam the face, and delay that by over 100 K.", "rev-vdW-DF2": 323.0, "r²SCAN+rVV10": 323.0, "optB88-vdW": 323.0, "RPBE": 323.0}, {"member": "Rh(acac)(cod)", "note": "Perhaps lower in rev-vdW-DF2, r²SCAN+rVV10, optB88-vdW and RPBE. In the model all sites are alike, and each fragment and top has the best place that was found, so on this face every site can act as the step's edge, and the terraces have no paths of their own. As the precursor lands, a ligand already lets go of much of its hold on the metal, so its binding includes that, and its first barriers aren't those of the whole molecule. Whether a search finds such a form is partly chance, and can make similar precursors' binding differ by over 2 eV. The precursor's carbon has no sink in the model's main runs, so any that stays shuts the face, and limits the growth by assumption. A lack of deposition by the precursor alone, or a window's upper end, is therefore no sign that it's stable. In the other limit, if its carbon can also become graphite with no barrier, which may be too easy, the precursor alone first goes on depositing at 275 °C in rev-vdW-DF2. Only bare C atoms and chains become graphite, so any other fragments can jam the face, and delay that by over 100 K.", "rev-vdW-DF2": 323.0, "r²SCAN+rVV10": 323.0, "optB88-vdW": 323.0, "RPBE": 323.0}, {"member": "Rh(acac)3", "note": "None up to 923 K in RPBE. Perhaps lower in rev-vdW-DF2, r²SCAN+rVV10 and optB88-vdW. In the model all sites are alike, and each fragment and top has the best place that was found, so on this face every site can act as the step's edge, and the terraces have no paths of their own. The precursor's carbon has no sink in the model's main runs, so any that stays shuts the face, and limits the growth by assumption. A lack of deposition by the precursor alone, or a window's upper end, is therefore no sign that it's stable. Only bare C atoms and chains become graphite, so any other fragments can jam the face, and delay that by over 100 K.", "rev-vdW-DF2": 323.0, "r²SCAN+rVV10": 323.0, "optB88-vdW": 323.0}, {"member": "Rh(cod)Cp", "note": "None up to 923 K in RPBE. Perhaps lower in rev-vdW-DF2, r²SCAN+rVV10 and optB88-vdW. In the model all sites are alike, and each fragment and top has the best place that was found, so on this face every site can act as the step's edge, and the terraces have no paths of their own. As the precursor lands, a ligand already lets go of much of its hold on the metal, so its binding includes that, and its first barriers aren't those of the whole molecule. Whether a search finds such a form is partly chance, and can make similar precursors' binding differ by over 2 eV. The precursor's carbon has no sink in the model's main runs, so any that stays shuts the face, and limits the growth by assumption. A lack of deposition by the precursor alone, or a window's upper end, is therefore no sign that it's stable. In the other limit, if its carbon can also become graphite with no barrier, which may be too easy, the precursor alone first goes on depositing at 300 °C in rev-vdW-DF2. Only bare C atoms and chains become graphite, so any other fragments can jam the face, and delay that by over 100 K.", "rev-vdW-DF2": 323.0, "r²SCAN+rVV10": 323.0, "optB88-vdW": 323.0}, {"member": "Rh(hfac)(CO)2", "note": "Perhaps lower in rev-vdW-DF2, r²SCAN+rVV10, optB88-vdW and RPBE. In the model all sites are alike, and each fragment and top has the best place that was found, so on this face every site can act as the step's edge, and the terraces have no paths of their own. As the precursor lands, a ligand already lets go of much of its hold on the metal, so its binding includes that, and its first barriers aren't those of the whole molecule. Whether a search finds such a form is partly chance, and can make similar precursors' binding differ by over 2 eV. The precursor's carbon has no sink in the model's main runs, so any that stays shuts the face, and limits the growth by assumption. A lack of deposition by the precursor alone, or a window's upper end, is therefore no sign that it's stable. In the other limit, if its carbon can also become graphite with no barrier, which may be too easy, the precursor alone still stops up to 650 °C in rev-vdW-DF2. Other residues, or fragments that don't reach bare C, can still shut the face, so that is no sign of stability either.", "rev-vdW-DF2": 323.0, "r²SCAN+rVV10": 323.0, "optB88-vdW": 323.0, "RPBE": 323.0}, {"member": "RhCp(CO)2", "note": "Perhaps lower in rev-vdW-DF2, r²SCAN+rVV10 and optB88-vdW. In the model all sites are alike, and each fragment and top has the best place that was found, so on this face every site can act as the step's edge, and the terraces have no paths of their own. As the precursor lands, a ligand already lets go of much of its hold on the metal, so its binding includes that, and its first barriers aren't those of the whole molecule. Whether a search finds such a form is partly chance, and can make similar precursors' binding differ by over 2 eV. The precursor's carbon has no sink in the model's main runs, so any that stays shuts the face, and limits the growth by assumption. A lack of deposition by the precursor alone, or a window's upper end, is therefore no sign that it's stable. In the other limit, if its carbon can also become graphite with no barrier, which may be too easy, the precursor alone first goes on depositing at 350 °C in rev-vdW-DF2. Only bare C atoms and chains become graphite, so any other fragments can jam the face, and delay that by over 100 K.", "rev-vdW-DF2": 323.0, "r²SCAN+rVV10": 323.0, "optB88-vdW": 323.0, "RPBE": 373.0}, {"member": "[RhCl(CO)2]2", "note": "None up to 923 K in rev-vdW-DF2, r²SCAN+rVV10, optB88-vdW and RPBE. In the model all sites are alike, and each fragment and top has the best place that was found, so on this face every site can act as the step's edge, and the terraces have no paths of their own. The precursor's carbon has no sink in the model's main runs, so any that stays shuts the face, and limits the growth by assumption. A lack of deposition by the precursor alone, or a window's upper end, is therefore no sign that it's stable. In the other limit, if its carbon can also become graphite with no barrier, which may be too easy, the precursor alone first goes on depositing at 175 °C in rev-vdW-DF2. Only bare C atoms and chains become graphite, so any other fragments can jam the face, and delay that by over 100 K. RhCl3 (which is assumed to be as volatile as RhI3) leaves as fast as its vapour pressure in the model allows at 475 to 575 °C in rev-vdW-DF2; 550 to 650 °C in r²SCAN+rVV10; 525 to 650 °C in optB88-vdW. That rate is an upper bound, and the pressure can be several powers of ten off, so any etching, onset or end of growth there is unsure."}], "agreement": {"all methods but RPBE": {"on_each_member's_sign": {"agree": 14, "disagree": 0}, "on_each_pair's_order": {"agree": 0, "disagree": 0, "too_close_to_tell": 91}}, "all methods": {"on_each_member's_sign": {"agree": 14, "disagree": 0}, "on_each_pair's_order": {"agree": 0, "disagree": 0, "too_close_to_tell": 91}}, "r²SCAN+rVV10 against rev-vdW-DF2": {"on_each_member's_sign": {"agree": 14, "disagree": 0}, "on_each_pair's_order": {"agree": 0, "disagree": 0, "too_close_to_tell": 91}, "mean_difference": 0.0, "mean_absolute_difference_as_percent_of_the_mean_size": 0.0, "mean_absolute_difference_in_changes_between_members_as_percent_of_their_mean_size": null}, "optB88-vdW against rev-vdW-DF2": {"on_each_member's_sign": {"agree": 14, "disagree": 0}, "on_each_pair's_order": {"agree": 0, "disagree": 0, "too_close_to_tell": 91}, "mean_difference": 0.0, "mean_absolute_difference_as_percent_of_the_mean_size": 0.0, "mean_absolute_difference_in_changes_between_members_as_percent_of_their_mean_size": null}, "RPBE against rev-vdW-DF2": {"on_each_member's_sign": {"agree": 10, "disagree": 0}, "on_each_pair's_order": {"agree": 0, "disagree": 0, "too_close_to_tell": 45}, "mean_difference": 7.5, "mean_absolute_difference_as_percent_of_the_mean_size": 2.3, "mean_absolute_difference_in_changes_between_members_as_percent_of_their_mean_size": null}}}, {"quantity": "the lowest temperature at which the precursor by itself goes on depositing if its carbon can also become graphite with no barrier, in K", "methods_and_checks": ["Our own mean-field simulations of thermal ALD on one face of the film, every 25 °C from 50 to 650 °C, with rate constants from plane-wave DFT: rev-vdW-DF2's structures and vibrations, and each functional's single points. Doses are 10 Pa of the precursor for 2 s and 100 Pa of each co-reactant for 10 s. optB88-vdW is close kin to rev-vdW-DF2, and RPBE has no dispersion, which can give a molecule a false barrier to landing. The model has only the film's own surface and buries free carbon only where a quantity says so, so it can miss the decomposition that ends a real window. It assumes that by-products never return, so that an uphill cycle can run, that a dose of Si or B limits itself, and that just one layer of a compound film can react in a cycle, and mixes freely. It also assumes that H and a co-reactant's own species don't crowd the precursor's, though in DFT's layers they do. Many windows rest on that, so a note gives rev-vdW-DF2's value with shared crowding where it differs. Each cycle has its own list of steps, whose choice can change a carbon-bearing precursor's growth hundreds of times, and decide whether there is any. A full layer can jam, since a step's products need their whole size in it, which can give a false lack of growth. Growth counts as the film's where it's near its composition, the precursor doesn't go on depositing with its residues, and no one foreign solid stays favoured, with over one atom a nm² of its foreign elements on the face, through all the doses (in unlimited growth, the precursor's) of the last cycle, or of most of the last ones where they swing. One usually is after some dose, so a real film may be impure. Growth doesn't count as self-limited where a longer dose of the precursor, or of a co-reactant with Al or Zn, was found to raise the deposit steeply, to several layers. All four functionals put every checked deposition from a halide, a carbonyl or RuO4 too far uphill, by about half of its enthalpy's mean size, so a lack of growth, or etching, may be false even where they agree. This model missed our pass mark against published processes (70% of each outcome right, and temperatures within 50 K, better than guessing their median and 75% in order). So did an earlier version, whose cases guided its changes. It ran at its own doses, on flat faces, and is fitted to no case, but wasn't built blind to any. Growth counted, self-limited or not, at any temperature that the paper tried, unless one foreign solid stayed favoured. The figures are rev-vdW-DF2's. Its new cases are too few for a pass. Of 6 processes that grew the metal, it grew it in 3, but all of those are just old cases with one more dose. In 6 that grew an oxide or a nitride, it grew no metal, but nothing else either. For 7 precursors, its temperatures of decomposition were a mean 219 K from the published ones (42% of the absolute temperature; +162 K with its sign), or 120 K (23%; +40 K) if their carbon can become graphite, against 85 K for guessing their median. Many of the published ones are only upper bounds, and one is disputed. On the old cases, which are no test of the changes, it grew the metal in 19 of the 24 that did (RPBE in 4, and rev-vdW-DF2 in 2 if every adsorbate crowds every other), and wrongly in 3 of the 11 that didn't. It was off by 78 K (16%; +58 K) in 18 lowest reported temperatures of growth, against 47 K for guessing, and by 267 K (50%; +255 K) in 8 of decomposition, or 126 K (24%; +37 K) with graphite, against 86 K. Temperatures outside 50 to 650 °C count as those ends, and without graphite 9 of the 15 precursors didn't decompose below 650 °C. Most of the processes that grew the metal burn the ligands of Ru, Rh or Ir, and none confirms the model's growth from a chloride, or of a silicide or an aluminide. The model also missed our pass mark on published processes for Co, Cu, Ni, Pt, W and four nitrides, with no silicide or aluminide among them. They were listed beforehand, but the model was then changed after runs on closely related cycles, and a few weren't calculated. In rev-vdW-DF2 it grew the metal in 13 of 15 that did (7 if every adsorbate crowds every other, and 4 in RPBE), though two of those were only a Cu precursor's own decomposition. The count stayed at 13 until more of nitrogen's steps were added, which made it 14, but that came after these results had been seen, so the gain is no test. It grew the metal in just 2 of 12 more that had been set aside as poorer tests. It grew a conducting nitride in 2 of 10 that did, and only from 450 °C. Of 28 that gave an oxide, another nitride or nothing, it wrongly grew the conductor in 11 (4 with that crowding), and nothing in 14. With O₂ or O₃ as the only co-reactant, all 12 processes of Co, Cu, Ni and W really gave oxides, but it gave the metal in 7. It was off by a mean 122 K (23% of the absolute temperature; +89 K with its sign) in 11 lowest reported temperatures of growth, most of all on the nitrides, against 79 K for guessing their median. In 11 temperatures of decomposition, many only bounds and none on Cu or Ni, it was off by 264 K (51%; +264 K), or 135 K (26%; +84 K) with graphite, against 66 K. Those figures count as 650 °C the 2 that didn't grow below that, and the 7 that didn't decompose (1 with graphite)."], "members": [{"member": "Rh(C2H4)2(acac)", "note": "No temperature can be given in RPBE. In the model all sites are alike, and each fragment and top has the best place that was found, so on this face every site can act as the step's edge, and the terraces have no paths of their own. The precursor's carbon has no sink in the model's main runs, so any that stays shuts the face, and limits the growth by assumption. A lack of deposition by the precursor alone, or a window's upper end, is therefore no sign that it's stable. In the other limit, if its carbon can also become graphite with no barrier, which may be too easy, the precursor alone first goes on depositing at 150 °C in rev-vdW-DF2. Only bare C atoms and chains become graphite, so any other fragments can jam the face, and delay that by over 100 K.", "rev-vdW-DF2": 423.0, "r²SCAN+rVV10": 448.0, "optB88-vdW": 423.0}, {"member": "Rh(C2H4)2Cp", "note": "With shared crowding, 473 K. In the model all sites are alike, and each fragment and top has the best place that was found, so on this face every site can act as the step's edge, and the terraces have no paths of their own. As the precursor lands, a ligand already lets go of much of its hold on the metal, so its binding includes that, and its first barriers aren't those of the whole molecule. Whether a search finds such a form is partly chance, and can make similar precursors' binding differ by over 2 eV. The precursor's carbon has no sink in the model's main runs, so any that stays shuts the face, and limits the growth by assumption. A lack of deposition by the precursor alone, or a window's upper end, is therefore no sign that it's stable. In the other limit, if its carbon can also become graphite with no barrier, which may be too easy, the precursor alone first goes on depositing at 325 °C in rev-vdW-DF2. Only bare C atoms and chains become graphite, so any other fragments can jam the face, and delay that by over 100 K.", "rev-vdW-DF2": 598.0, "optB88-vdW": 623.0, "RPBE": 448.0}, {"member": "Rh(CH2CHCH2)(CO)2", "note": "In the model all sites are alike, and each fragment and top has the best place that was found, so on this face every site can act as the step's edge, and the terraces have no paths of their own. As the precursor lands, a ligand already lets go of much of its hold on the metal, so its binding includes that, and its first barriers aren't those of the whole molecule. Whether a search finds such a form is partly chance, and can make similar precursors' binding differ by over 2 eV. The precursor's carbon has no sink in the model's main runs, so any that stays shuts the face, and limits the growth by assumption. A lack of deposition by the precursor alone, or a window's upper end, is therefore no sign that it's stable. Only bare C atoms and chains become graphite, so any other fragments can jam the face, and delay that by over 100 K.", "rev-vdW-DF2": 473.0, "r²SCAN+rVV10": 473.0, "optB88-vdW": 498.0, "RPBE": 448.0}, {"member": "Rh(CH2CHCH2)3", "note": "In the model all sites are alike, and each fragment and top has the best place that was found, so on this face every site can act as the step's edge, and the terraces have no paths of their own. As the precursor lands, a ligand already lets go of much of its hold on the metal, so its binding includes that, and its first barriers aren't those of the whole molecule. Whether a search finds such a form is partly chance, and can make similar precursors' binding differ by over 2 eV. The precursor's carbon has no sink in the model's main runs, so any that stays shuts the face, and limits the growth by assumption. A lack of deposition by the precursor alone, or a window's upper end, is therefore no sign that it's stable. In the other limit, if its carbon can also become graphite with no barrier, which may be too easy, the precursor alone first goes on depositing at 225 °C in rev-vdW-DF2. Only bare C atoms and chains become graphite, so any other fragments can jam the face, and delay that by over 100 K.", "rev-vdW-DF2": 498.0, "r²SCAN+rVV10": 498.0, "optB88-vdW": 523.0, "RPBE": 473.0}, {"member": "Rh(CH2CHCHCH2)Cp", "note": "With shared crowding, 473 K. In the model all sites are alike, and each fragment and top has the best place that was found, so on this face every site can act as the step's edge, and the terraces have no paths of their own. As the precursor lands, a ligand already lets go of much of its hold on the metal, so its binding includes that, and its first barriers aren't those of the whole molecule. Whether a search finds such a form is partly chance, and can make similar precursors' binding differ by over 2 eV. The precursor's carbon has no sink in the model's main runs, so any that stays shuts the face, and limits the growth by assumption. A lack of deposition by the precursor alone, or a window's upper end, is therefore no sign that it's stable. In the other limit, if its carbon can also become graphite with no barrier, which may be too easy, the precursor alone first goes on depositing at 325 °C in rev-vdW-DF2. Only bare C atoms and chains become graphite, so any other fragments can jam the face, and delay that by over 100 K.", "rev-vdW-DF2": 598.0, "optB88-vdW": 623.0, "RPBE": 523.0}, {"member": "Rh(EtCp)(chd)", "note": "Perhaps lower in RPBE. At 450 to 650 °C in RPBE the deposit rises in step with the precursor's dose, though the precursor alone deposits almost nothing. That run has only the shared steps, and may crowd the precursor's own O, N or Si differently, so either result may be false. In the model all sites are alike, and each fragment and top has the best place that was found, so on this face every site can act as the step's edge, and the terraces have no paths of their own. As the precursor lands, a ligand already lets go of much of its hold on the metal, so its binding includes that, and its first barriers aren't those of the whole molecule. Whether a search finds such a form is partly chance, and can make similar precursors' binding differ by over 2 eV. The precursor's carbon has no sink in the model's main runs, so any that stays shuts the face, and limits the growth by assumption. A lack of deposition by the precursor alone, or a window's upper end, is therefore no sign that it's stable. In the other limit, if its carbon can also become graphite with no barrier, which may be too easy, the precursor alone first goes on depositing at 275 °C in rev-vdW-DF2. Only bare C atoms and chains become graphite, so any other fragments can jam the face, and delay that by over 100 K.", "rev-vdW-DF2": 548.0, "r²SCAN+rVV10": 573.0, "optB88-vdW": 548.0, "RPBE": 323.0}, {"member": "Rh(EtCp)(cod)", "note": "No temperature can be given in RPBE. In the model all sites are alike, and each fragment and top has the best place that was found, so on this face every site can act as the step's edge, and the terraces have no paths of their own. As the precursor lands, a ligand already lets go of much of its hold on the metal, so its binding includes that, and its first barriers aren't those of the whole molecule. Whether a search finds such a form is partly chance, and can make similar precursors' binding differ by over 2 eV. The precursor's carbon has no sink in the model's main runs, so any that stays shuts the face, and limits the growth by assumption. A lack of deposition by the precursor alone, or a window's upper end, is therefore no sign that it's stable. In the other limit, if its carbon can also become graphite with no barrier, which may be too easy, the precursor alone first goes on depositing at 275 °C in rev-vdW-DF2. Only bare C atoms and chains become graphite, so any other fragments can jam the face, and delay that by over 100 K.", "rev-vdW-DF2": 548.0, "r²SCAN+rVV10": 573.0, "optB88-vdW": 548.0}, {"member": "Rh(MeCp)(chd)", "note": "No temperature can be given in RPBE. Perhaps lower in optB88-vdW. With shared crowding, 323 K. At 475 °C in optB88-vdW the deposit rises in step with the precursor's dose, though the precursor alone deposits almost nothing. That run has only the shared steps, and may crowd the precursor's own O, N or Si differently, so either result may be false. In the model all sites are alike, and each fragment and top has the best place that was found, so on this face every site can act as the step's edge, and the terraces have no paths of their own. As the precursor lands, a ligand already lets go of much of its hold on the metal, so its binding includes that, and its first barriers aren't those of the whole molecule. Whether a search finds such a form is partly chance, and can make similar precursors' binding differ by over 2 eV. The precursor's carbon has no sink in the model's main runs, so any that stays shuts the face, and limits the growth by assumption. A lack of deposition by the precursor alone, or a window's upper end, is therefore no sign that it's stable. In the other limit, if its carbon can also become graphite with no barrier, which may be too easy, the precursor alone first goes on depositing at 100 °C in rev-vdW-DF2. Only bare C atoms and chains become graphite, so any other fragments can jam the face, and delay that by over 100 K.", "rev-vdW-DF2": 373.0, "r²SCAN+rVV10": 548.0, "optB88-vdW": 323.0}, {"member": "Rh(acac)(CO)2", "note": "In the model all sites are alike, and each fragment and top has the best place that was found, so on this face every site can act as the step's edge, and the terraces have no paths of their own. As the precursor lands, a ligand already lets go of much of its hold on the metal, so its binding includes that, and its first barriers aren't those of the whole molecule. Whether a search finds such a form is partly chance, and can make similar precursors' binding differ by over 2 eV. The precursor's carbon has no sink in the model's main runs, so any that stays shuts the face, and limits the growth by assumption. A lack of deposition by the precursor alone, or a window's upper end, is therefore no sign that it's stable. In the other limit, if its carbon can also become graphite with no barrier, which may be too easy, the precursor alone first goes on depositing at 125 °C in rev-vdW-DF2. Only bare C atoms and chains become graphite, so any other fragments can jam the face, and delay that by over 100 K.", "rev-vdW-DF2": 398.0, "r²SCAN+rVV10": 423.0, "optB88-vdW": 423.0, "RPBE": 398.0}, {"member": "Rh(acac)(cod)", "note": "No temperature can be given in RPBE. In the model all sites are alike, and each fragment and top has the best place that was found, so on this face every site can act as the step's edge, and the terraces have no paths of their own. As the precursor lands, a ligand already lets go of much of its hold on the metal, so its binding includes that, and its first barriers aren't those of the whole molecule. Whether a search finds such a form is partly chance, and can make similar precursors' binding differ by over 2 eV. The precursor's carbon has no sink in the model's main runs, so any that stays shuts the face, and limits the growth by assumption. A lack of deposition by the precursor alone, or a window's upper end, is therefore no sign that it's stable. In the other limit, if its carbon can also become graphite with no barrier, which may be too easy, the precursor alone first goes on depositing at 275 °C in rev-vdW-DF2. Only bare C atoms and chains become graphite, so any other fragments can jam the face, and delay that by over 100 K.", "rev-vdW-DF2": 548.0, "r²SCAN+rVV10": 623.0, "optB88-vdW": 523.0}, {"member": "Rh(acac)3", "note": "No temperature can be given in RPBE. In the model all sites are alike, and each fragment and top has the best place that was found, so on this face every site can act as the step's edge, and the terraces have no paths of their own. The precursor's carbon has no sink in the model's main runs, so any that stays shuts the face, and limits the growth by assumption. A lack of deposition by the precursor alone, or a window's upper end, is therefore no sign that it's stable. Only bare C atoms and chains become graphite, so any other fragments can jam the face, and delay that by over 100 K.", "rev-vdW-DF2": 473.0, "r²SCAN+rVV10": 523.0, "optB88-vdW": 473.0}, {"member": "Rh(cod)Cp", "note": "No temperature can be given in RPBE. With shared crowding, 598 K. In the model all sites are alike, and each fragment and top has the best place that was found, so on this face every site can act as the step's edge, and the terraces have no paths of their own. As the precursor lands, a ligand already lets go of much of its hold on the metal, so its binding includes that, and its first barriers aren't those of the whole molecule. Whether a search finds such a form is partly chance, and can make similar precursors' binding differ by over 2 eV. The precursor's carbon has no sink in the model's main runs, so any that stays shuts the face, and limits the growth by assumption. A lack of deposition by the precursor alone, or a window's upper end, is therefore no sign that it's stable. In the other limit, if its carbon can also become graphite with no barrier, which may be too easy, the precursor alone first goes on depositing at 300 °C in rev-vdW-DF2. Only bare C atoms and chains become graphite, so any other fragments can jam the face, and delay that by over 100 K.", "rev-vdW-DF2": 573.0, "r²SCAN+rVV10": 623.0, "optB88-vdW": 598.0}, {"member": "Rh(hfac)(CO)2", "note": "No temperature can be given in rev-vdW-DF2, optB88-vdW and RPBE. In the model all sites are alike, and each fragment and top has the best place that was found, so on this face every site can act as the step's edge, and the terraces have no paths of their own. As the precursor lands, a ligand already lets go of much of its hold on the metal, so its binding includes that, and its first barriers aren't those of the whole molecule. Whether a search finds such a form is partly chance, and can make similar precursors' binding differ by over 2 eV. The precursor's carbon has no sink in the model's main runs, so any that stays shuts the face, and limits the growth by assumption. A lack of deposition by the precursor alone, or a window's upper end, is therefore no sign that it's stable. In the other limit, if its carbon can also become graphite with no barrier, which may be too easy, the precursor alone still stops up to 650 °C in rev-vdW-DF2. Other residues, or fragments that don't reach bare C, can still shut the face, so that is no sign of stability either.", "r²SCAN+rVV10": 923.0}, {"member": "RhCp(CO)2", "note": "With shared crowding, 498 K. In the model all sites are alike, and each fragment and top has the best place that was found, so on this face every site can act as the step's edge, and the terraces have no paths of their own. As the precursor lands, a ligand already lets go of much of its hold on the metal, so its binding includes that, and its first barriers aren't those of the whole molecule. Whether a search finds such a form is partly chance, and can make similar precursors' binding differ by over 2 eV. The precursor's carbon has no sink in the model's main runs, so any that stays shuts the face, and limits the growth by assumption. A lack of deposition by the precursor alone, or a window's upper end, is therefore no sign that it's stable. In the other limit, if its carbon can also become graphite with no barrier, which may be too easy, the precursor alone first goes on depositing at 350 °C in rev-vdW-DF2. Only bare C atoms and chains become graphite, so any other fragments can jam the face, and delay that by over 100 K.", "rev-vdW-DF2": 623.0, "optB88-vdW": 623.0, "RPBE": 573.0}, {"member": "[RhCl(CO)2]2", "note": "In the model all sites are alike, and each fragment and top has the best place that was found, so on this face every site can act as the step's edge, and the terraces have no paths of their own. The precursor's carbon has no sink in the model's main runs, so any that stays shuts the face, and limits the growth by assumption. A lack of deposition by the precursor alone, or a window's upper end, is therefore no sign that it's stable. In the other limit, if its carbon can also become graphite with no barrier, which may be too easy, the precursor alone first goes on depositing at 175 °C in rev-vdW-DF2. Only bare C atoms and chains become graphite, so any other fragments can jam the face, and delay that by over 100 K. RhCl3 (which is assumed to be as volatile as RhI3) leaves as fast as its vapour pressure in the model allows at 475 to 575 °C in rev-vdW-DF2; 550 to 650 °C in r²SCAN+rVV10; 525 to 650 °C in optB88-vdW. That rate is an upper bound, and the pressure can be several powers of ten off, so any etching, onset or end of growth there is unsure.", "rev-vdW-DF2": 448.0, "r²SCAN+rVV10": 498.0, "optB88-vdW": 473.0, "RPBE": 423.0}]}, {"quantity": "the width of the film's window of self-limited growth up to 400 °C, in K (25 for each temperature in it)", "methods_and_checks": ["Our own mean-field simulations of thermal ALD on one face of the film, every 25 °C from 50 to 650 °C, with rate constants from plane-wave DFT: rev-vdW-DF2's structures and vibrations, and each functional's single points. Doses are 10 Pa of the precursor for 2 s and 100 Pa of each co-reactant for 10 s. optB88-vdW is close kin to rev-vdW-DF2, and RPBE has no dispersion, which can give a molecule a false barrier to landing. The model has only the film's own surface and buries free carbon only where a quantity says so, so it can miss the decomposition that ends a real window. It assumes that by-products never return, so that an uphill cycle can run, that a dose of Si or B limits itself, and that just one layer of a compound film can react in a cycle, and mixes freely. It also assumes that H and a co-reactant's own species don't crowd the precursor's, though in DFT's layers they do. Many windows rest on that, so a note gives rev-vdW-DF2's value with shared crowding where it differs. Each cycle has its own list of steps, whose choice can change a carbon-bearing precursor's growth hundreds of times, and decide whether there is any. A full layer can jam, since a step's products need their whole size in it, which can give a false lack of growth. Growth counts as the film's where it's near its composition, the precursor doesn't go on depositing with its residues, and no one foreign solid stays favoured, with over one atom a nm² of its foreign elements on the face, through all the doses (in unlimited growth, the precursor's) of the last cycle, or of most of the last ones where they swing. One usually is after some dose, so a real film may be impure. Growth doesn't count as self-limited where a longer dose of the precursor, or of a co-reactant with Al or Zn, was found to raise the deposit steeply, to several layers. All four functionals put every checked deposition from a halide, a carbonyl or RuO4 too far uphill, by about half of its enthalpy's mean size, so a lack of growth, or etching, may be false even where they agree. This model missed our pass mark against published processes (70% of each outcome right, and temperatures within 50 K, better than guessing their median and 75% in order). So did an earlier version, whose cases guided its changes. It ran at its own doses, on flat faces, and is fitted to no case, but wasn't built blind to any. Growth counted, self-limited or not, at any temperature that the paper tried, unless one foreign solid stayed favoured. The figures are rev-vdW-DF2's. Its new cases are too few for a pass. Of 6 processes that grew the metal, it grew it in 3, but all of those are just old cases with one more dose. In 6 that grew an oxide or a nitride, it grew no metal, but nothing else either. For 7 precursors, its temperatures of decomposition were a mean 219 K from the published ones (42% of the absolute temperature; +162 K with its sign), or 120 K (23%; +40 K) if their carbon can become graphite, against 85 K for guessing their median. Many of the published ones are only upper bounds, and one is disputed. On the old cases, which are no test of the changes, it grew the metal in 19 of the 24 that did (RPBE in 4, and rev-vdW-DF2 in 2 if every adsorbate crowds every other), and wrongly in 3 of the 11 that didn't. It was off by 78 K (16%; +58 K) in 18 lowest reported temperatures of growth, against 47 K for guessing, and by 267 K (50%; +255 K) in 8 of decomposition, or 126 K (24%; +37 K) with graphite, against 86 K. Temperatures outside 50 to 650 °C count as those ends, and without graphite 9 of the 15 precursors didn't decompose below 650 °C. Most of the processes that grew the metal burn the ligands of Ru, Rh or Ir, and none confirms the model's growth from a chloride, or of a silicide or an aluminide. The model also missed our pass mark on published processes for Co, Cu, Ni, Pt, W and four nitrides, with no silicide or aluminide among them. They were listed beforehand, but the model was then changed after runs on closely related cycles, and a few weren't calculated. In rev-vdW-DF2 it grew the metal in 13 of 15 that did (7 if every adsorbate crowds every other, and 4 in RPBE), though two of those were only a Cu precursor's own decomposition. The count stayed at 13 until more of nitrogen's steps were added, which made it 14, but that came after these results had been seen, so the gain is no test. It grew the metal in just 2 of 12 more that had been set aside as poorer tests. It grew a conducting nitride in 2 of 10 that did, and only from 450 °C. Of 28 that gave an oxide, another nitride or nothing, it wrongly grew the conductor in 11 (4 with that crowding), and nothing in 14. With O₂ or O₃ as the only co-reactant, all 12 processes of Co, Cu, Ni and W really gave oxides, but it gave the metal in 7. It was off by a mean 122 K (23% of the absolute temperature; +89 K with its sign) in 11 lowest reported temperatures of growth, most of all on the nitrides, against 79 K for guessing their median. In 11 temperatures of decomposition, many only bounds and none on Cu or Ni, it was off by 264 K (51%; +264 K), or 135 K (26%; +84 K) with graphite, against 66 K. Those figures count as 650 °C the 2 that didn't grow below that, and the 7 that didn't decompose (1 with graphite)."], "members": [{"member": "Rh(C2H4)2(acac)", "note": "With shared crowding, 125 K. The precursor's own deposition leaves 0 K of rev-vdW-DF2's window if its carbon can also become graphite with no barrier. At 375 °C rev-vdW-DF2 favours solid C after Rh(C2H4)2(acac), by 0.84 eV an atom. The model keeps such atoms on top, for another dose to remove, so a real film may be less pure, or that solid. In the model all sites are alike, and each fragment and top has the best place that was found, so on this face every site can act as the step's edge, and the terraces have no paths of their own. The precursor's carbon has no sink in the model's main runs, so any that stays shuts the face, and limits the growth by assumption. A lack of deposition by the precursor alone, or a window's upper end, is therefore no sign that it's stable. In the other limit, if its carbon can also become graphite with no barrier, which may be too easy, the precursor alone first goes on depositing at 150 °C in rev-vdW-DF2. Only bare C atoms and chains become graphite, so any other fragments can jam the face, and delay that by over 100 K.", "rev-vdW-DF2": 100.0, "r²SCAN+rVV10": 75.0, "optB88-vdW": 100.0, "RPBE": 0.0}, {"member": "Rh(C2H4)2Cp", "note": "With shared crowding, 0 K. The precursor's own deposition leaves 0 K of rev-vdW-DF2's window if its carbon can also become graphite with no barrier. At 375 °C rev-vdW-DF2 favours solid C after Rh(C2H4)2Cp, by 0.99 eV an atom. The model keeps such atoms on top, for another dose to remove, so a real film may be less pure, or that solid. In the model all sites are alike, and each fragment and top has the best place that was found, so on this face every site can act as the step's edge, and the terraces have no paths of their own. As the precursor lands, a ligand already lets go of much of its hold on the metal, so its binding includes that, and its first barriers aren't those of the whole molecule. Whether a search finds such a form is partly chance, and can make similar precursors' binding differ by over 2 eV. The precursor's carbon has no sink in the model's main runs, so any that stays shuts the face, and limits the growth by assumption. A lack of deposition by the precursor alone, or a window's upper end, is therefore no sign that it's stable. In the other limit, if its carbon can also become graphite with no barrier, which may be too easy, the precursor alone first goes on depositing at 325 °C in rev-vdW-DF2. Only bare C atoms and chains become graphite, so any other fragments can jam the face, and delay that by over 100 K.", "rev-vdW-DF2": 75.0, "r²SCAN+rVV10": 50.0, "optB88-vdW": 50.0, "RPBE": 175.0}, {"member": "Rh(CH2CHCH2)(CO)2", "note": "With shared crowding, 0 K. The precursor's own deposition leaves 0 K of rev-vdW-DF2's window if its carbon can also become graphite with no barrier. At 375 °C rev-vdW-DF2 favours solid C after Rh(CH2CHCH2)(CO)2, by 1.14 eV an atom. The model keeps such atoms on top, for another dose to remove, so a real film may be less pure, or that solid. In the model all sites are alike, and each fragment and top has the best place that was found, so on this face every site can act as the step's edge, and the terraces have no paths of their own. As the precursor lands, a ligand already lets go of much of its hold on the metal, so its binding includes that, and its first barriers aren't those of the whole molecule. Whether a search finds such a form is partly chance, and can make similar precursors' binding differ by over 2 eV. The precursor's carbon has no sink in the model's main runs, so any that stays shuts the face, and limits the growth by assumption. A lack of deposition by the precursor alone, or a window's upper end, is therefore no sign that it's stable. Only bare C atoms and chains become graphite, so any other fragments can jam the face, and delay that by over 100 K. Growth counts as self-limited at 600 to 650 °C in RPBE, though it's unlimited at a lower temperature. Only thresholds tell the two apart, so it may still rise in step with the dose.", "rev-vdW-DF2": 75.0, "r²SCAN+rVV10": 75.0, "RPBE": 0.0}, {"member": "Rh(CH2CHCH2)3", "note": "With shared crowding, 0 K. The precursor's own deposition leaves 0 K of rev-vdW-DF2's window if its carbon can also become graphite with no barrier. At 375 °C rev-vdW-DF2 favours solid C after Rh(CH2CHCH2)3, by 1.08 eV an atom. The model keeps such atoms on top, for another dose to remove, so a real film may be less pure, or that solid. In the model all sites are alike, and each fragment and top has the best place that was found, so on this face every site can act as the step's edge, and the terraces have no paths of their own. As the precursor lands, a ligand already lets go of much of its hold on the metal, so its binding includes that, and its first barriers aren't those of the whole molecule. Whether a search finds such a form is partly chance, and can make similar precursors' binding differ by over 2 eV. The precursor's carbon has no sink in the model's main runs, so any that stays shuts the face, and limits the growth by assumption. A lack of deposition by the precursor alone, or a window's upper end, is therefore no sign that it's stable. In the other limit, if its carbon can also become graphite with no barrier, which may be too easy, the precursor alone first goes on depositing at 225 °C in rev-vdW-DF2. Only bare C atoms and chains become graphite, so any other fragments can jam the face, and delay that by over 100 K.", "rev-vdW-DF2": 75.0, "r²SCAN+rVV10": 75.0, "optB88-vdW": 100.0}, {"member": "Rh(CH2CHCHCH2)Cp", "note": "With shared crowding, 0 K. The precursor's own deposition leaves 0 K of rev-vdW-DF2's window if its carbon can also become graphite with no barrier. At 400 °C rev-vdW-DF2 favours solid C after Rh(CH2CHCHCH2)Cp, by 1.11 eV an atom. The model keeps such atoms on top, for another dose to remove, so a real film may be less pure, or that solid. In the model all sites are alike, and each fragment and top has the best place that was found, so on this face every site can act as the step's edge, and the terraces have no paths of their own. As the precursor lands, a ligand already lets go of much of its hold on the metal, so its binding includes that, and its first barriers aren't those of the whole molecule. Whether a search finds such a form is partly chance, and can make similar precursors' binding differ by over 2 eV. The precursor's carbon has no sink in the model's main runs, so any that stays shuts the face, and limits the growth by assumption. A lack of deposition by the precursor alone, or a window's upper end, is therefore no sign that it's stable. In the other limit, if its carbon can also become graphite with no barrier, which may be too easy, the precursor alone first goes on depositing at 325 °C in rev-vdW-DF2. Only bare C atoms and chains become graphite, so any other fragments can jam the face, and delay that by over 100 K. At 300 to 350 °C in rev-vdW-DF2 the cycles don't settle, but swing, and their mean is given. Such swings need the model's uniform layer, and may not be real.", "rev-vdW-DF2": 50.0, "r²SCAN+rVV10": 50.0, "optB88-vdW": 50.0, "RPBE": 0.0}, {"member": "Rh(EtCp)(chd)", "note": "With shared crowding, 100 K. The precursor's own deposition leaves 0 K of rev-vdW-DF2's window if its carbon can also become graphite with no barrier. At 400 °C rev-vdW-DF2 favours solid C after Rh(EtCp)(chd), by 0.69 eV an atom. The model keeps such atoms on top, for another dose to remove, so a real film may be less pure, or that solid. At 450 to 650 °C in RPBE the deposit rises in step with the precursor's dose, though the precursor alone deposits almost nothing. That run has only the shared steps, and may crowd the precursor's own O, N or Si differently, so either result may be false. In the model all sites are alike, and each fragment and top has the best place that was found, so on this face every site can act as the step's edge, and the terraces have no paths of their own. As the precursor lands, a ligand already lets go of much of its hold on the metal, so its binding includes that, and its first barriers aren't those of the whole molecule. Whether a search finds such a form is partly chance, and can make similar precursors' binding differ by over 2 eV. The precursor's carbon has no sink in the model's main runs, so any that stays shuts the face, and limits the growth by assumption. A lack of deposition by the precursor alone, or a window's upper end, is therefore no sign that it's stable. In the other limit, if its carbon can also become graphite with no barrier, which may be too easy, the precursor alone first goes on depositing at 275 °C in rev-vdW-DF2. Only bare C atoms and chains become graphite, so any other fragments can jam the face, and delay that by over 100 K. Growth counts as self-limited at 175 °C in RPBE, though it's unlimited at a lower temperature. Only thresholds tell the two apart, so it may still rise in step with the dose. At 275 °C in RPBE the cycles don't settle, but swing, and their mean is given. Such swings need the model's uniform layer, and may not be real.", "rev-vdW-DF2": 50.0, "optB88-vdW": 75.0, "RPBE": 0.0}, {"member": "Rh(EtCp)(cod)", "note": "The precursor's own deposition leaves 0 K of rev-vdW-DF2's window if its carbon can also become graphite with no barrier. At 375 °C rev-vdW-DF2 favours solid C after Rh(EtCp)(cod), by 0.82 eV an atom. The model keeps such atoms on top, for another dose to remove, so a real film may be less pure, or that solid. In the model all sites are alike, and each fragment and top has the best place that was found, so on this face every site can act as the step's edge, and the terraces have no paths of their own. As the precursor lands, a ligand already lets go of much of its hold on the metal, so its binding includes that, and its first barriers aren't those of the whole molecule. Whether a search finds such a form is partly chance, and can make similar precursors' binding differ by over 2 eV. The precursor's carbon has no sink in the model's main runs, so any that stays shuts the face, and limits the growth by assumption. A lack of deposition by the precursor alone, or a window's upper end, is therefore no sign that it's stable. In the other limit, if its carbon can also become graphite with no barrier, which may be too easy, the precursor alone first goes on depositing at 275 °C in rev-vdW-DF2. Only bare C atoms and chains become graphite, so any other fragments can jam the face, and delay that by over 100 K. At 375 to 400 °C in optB88-vdW the cycles don't settle, but swing, and their mean is given. Such swings need the model's uniform layer, and may not be real.", "rev-vdW-DF2": 75.0, "optB88-vdW": 50.0, "RPBE": 0.0}, {"member": "Rh(MeCp)(chd)", "note": "With shared crowding, 25 K. The precursor's own deposition leaves 0 K of rev-vdW-DF2's window if its carbon can also become graphite with no barrier. At 375 °C rev-vdW-DF2 favours solid C after Rh(MeCp)(chd), by 0.83 eV an atom. The model keeps such atoms on top, for another dose to remove, so a real film may be less pure, or that solid. At 475 °C in optB88-vdW the deposit rises in step with the precursor's dose, though the precursor alone deposits almost nothing. That run has only the shared steps, and may crowd the precursor's own O, N or Si differently, so either result may be false. In the model all sites are alike, and each fragment and top has the best place that was found, so on this face every site can act as the step's edge, and the terraces have no paths of their own. As the precursor lands, a ligand already lets go of much of its hold on the metal, so its binding includes that, and its first barriers aren't those of the whole molecule. Whether a search finds such a form is partly chance, and can make similar precursors' binding differ by over 2 eV. The precursor's carbon has no sink in the model's main runs, so any that stays shuts the face, and limits the growth by assumption. A lack of deposition by the precursor alone, or a window's upper end, is therefore no sign that it's stable. In the other limit, if its carbon can also become graphite with no barrier, which may be too easy, the precursor alone first goes on depositing at 100 °C in rev-vdW-DF2. Only bare C atoms and chains become graphite, so any other fragments can jam the face, and delay that by over 100 K. Growth counts as self-limited at 300 to 600 °C in rev-vdW-DF2; 275 to 300 and 500 to 550 °C in optB88-vdW, though it's unlimited at a lower temperature. Only thresholds tell the two apart, so it may still rise in step with the dose. ", "rev-vdW-DF2": 100.0, "r²SCAN+rVV10": 75.0, "optB88-vdW": 0.0, "RPBE": 0.0}, {"member": "Rh(acac)(CO)2", "note": "With shared crowding, 25 K. The precursor's own deposition leaves 0 K of rev-vdW-DF2's window if its carbon can also become graphite with no barrier. At 375 °C rev-vdW-DF2 favours solid C after Rh(acac)(CO)2, by 0.97 eV an atom. The model keeps such atoms on top, for another dose to remove, so a real film may be less pure, or that solid. In the model all sites are alike, and each fragment and top has the best place that was found, so on this face every site can act as the step's edge, and the terraces have no paths of their own. As the precursor lands, a ligand already lets go of much of its hold on the metal, so its binding includes that, and its first barriers aren't those of the whole molecule. Whether a search finds such a form is partly chance, and can make similar precursors' binding differ by over 2 eV. The precursor's carbon has no sink in the model's main runs, so any that stays shuts the face, and limits the growth by assumption. A lack of deposition by the precursor alone, or a window's upper end, is therefore no sign that it's stable. In the other limit, if its carbon can also become graphite with no barrier, which may be too easy, the precursor alone first goes on depositing at 125 °C in rev-vdW-DF2. Only bare C atoms and chains become graphite, so any other fragments can jam the face, and delay that by over 100 K.", "rev-vdW-DF2": 100.0, "r²SCAN+rVV10": 75.0, "optB88-vdW": 100.0, "RPBE": 0.0}, {"member": "Rh(acac)(cod)", "note": "With shared crowding, 100 K. The precursor's own deposition leaves 0 K of rev-vdW-DF2's window if its carbon can also become graphite with no barrier. At 375 °C rev-vdW-DF2 favours solid C after Rh(acac)(cod), by 0.79 eV an atom. The model keeps such atoms on top, for another dose to remove, so a real film may be less pure, or that solid. In the model all sites are alike, and each fragment and top has the best place that was found, so on this face every site can act as the step's edge, and the terraces have no paths of their own. As the precursor lands, a ligand already lets go of much of its hold on the metal, so its binding includes that, and its first barriers aren't those of the whole molecule. Whether a search finds such a form is partly chance, and can make similar precursors' binding differ by over 2 eV. The precursor's carbon has no sink in the model's main runs, so any that stays shuts the face, and limits the growth by assumption. A lack of deposition by the precursor alone, or a window's upper end, is therefore no sign that it's stable. In the other limit, if its carbon can also become graphite with no barrier, which may be too easy, the precursor alone first goes on depositing at 275 °C in rev-vdW-DF2. Only bare C atoms and chains become graphite, so any other fragments can jam the face, and delay that by over 100 K.", "rev-vdW-DF2": 75.0, "optB88-vdW": 50.0, "RPBE": 150.0}, {"member": "Rh(acac)3", "note": "With shared crowding, 125 K. The precursor's own deposition leaves 0 K of rev-vdW-DF2's window if its carbon can also become graphite with no barrier. At 375 °C rev-vdW-DF2 favours solid C after Rh(acac)3, by 0.67 eV an atom. The model keeps such atoms on top, for another dose to remove, so a real film may be less pure, or that solid. In the model all sites are alike, and each fragment and top has the best place that was found, so on this face every site can act as the step's edge, and the terraces have no paths of their own. The precursor's carbon has no sink in the model's main runs, so any that stays shuts the face, and limits the growth by assumption. A lack of deposition by the precursor alone, or a window's upper end, is therefore no sign that it's stable. Only bare C atoms and chains become graphite, so any other fragments can jam the face, and delay that by over 100 K.", "rev-vdW-DF2": 100.0, "r²SCAN+rVV10": 75.0, "optB88-vdW": 100.0, "RPBE": 0.0}, {"member": "Rh(cod)Cp", "note": "With shared crowding, 0 K. The precursor's own deposition leaves 0 K of rev-vdW-DF2's window if its carbon can also become graphite with no barrier. At 400 °C rev-vdW-DF2 favours solid C after Rh(cod)Cp, by 1.00 eV an atom. The model keeps such atoms on top, for another dose to remove, so a real film may be less pure, or that solid. In the model all sites are alike, and each fragment and top has the best place that was found, so on this face every site can act as the step's edge, and the terraces have no paths of their own. As the precursor lands, a ligand already lets go of much of its hold on the metal, so its binding includes that, and its first barriers aren't those of the whole molecule. Whether a search finds such a form is partly chance, and can make similar precursors' binding differ by over 2 eV. The precursor's carbon has no sink in the model's main runs, so any that stays shuts the face, and limits the growth by assumption. A lack of deposition by the precursor alone, or a window's upper end, is therefore no sign that it's stable. In the other limit, if its carbon can also become graphite with no barrier, which may be too easy, the precursor alone first goes on depositing at 300 °C in rev-vdW-DF2. Only bare C atoms and chains become graphite, so any other fragments can jam the face, and delay that by over 100 K. At 350 to 375 °C in rev-vdW-DF2; 350 to 375 °C in optB88-vdW the cycles don't settle, but swing, and their mean is given. Such swings need the model's uniform layer, and may not be real.", "RPBE": 0.0}, {"member": "Rh(hfac)(CO)2", "note": "With shared crowding, 0 K. At 350 °C rev-vdW-DF2 favours solid RhF3 after Rh(hfac)(CO)2, by 0.09 eV an atom. The model keeps such atoms on top, for another dose to remove, so a real film may be less pure, or that solid. In the model all sites are alike, and each fragment and top has the best place that was found, so on this face every site can act as the step's edge, and the terraces have no paths of their own. As the precursor lands, a ligand already lets go of much of its hold on the metal, so its binding includes that, and its first barriers aren't those of the whole molecule. Whether a search finds such a form is partly chance, and can make similar precursors' binding differ by over 2 eV. The precursor's carbon has no sink in the model's main runs, so any that stays shuts the face, and limits the growth by assumption. A lack of deposition by the precursor alone, or a window's upper end, is therefore no sign that it's stable. In the other limit, if its carbon can also become graphite with no barrier, which may be too easy, the precursor alone still stops up to 650 °C in rev-vdW-DF2. Other residues, or fragments that don't reach bare C, can still shut the face, so that is no sign of stability either. At 325 °C in r²SCAN+rVV10; 325 °C in RPBE the cycles don't settle, but swing, and their mean is given. Such swings need the model's uniform layer, and may not be real.", "rev-vdW-DF2": 125.0, "r²SCAN+rVV10": 50.0, "optB88-vdW": 150.0, "RPBE": 250.0}, {"member": "RhCp(CO)2", "note": "In the model all sites are alike, and each fragment and top has the best place that was found, so on this face every site can act as the step's edge, and the terraces have no paths of their own. As the precursor lands, a ligand already lets go of much of its hold on the metal, so its binding includes that, and its first barriers aren't those of the whole molecule. Whether a search finds such a form is partly chance, and can make similar precursors' binding differ by over 2 eV. The precursor's carbon has no sink in the model's main runs, so any that stays shuts the face, and limits the growth by assumption. A lack of deposition by the precursor alone, or a window's upper end, is therefore no sign that it's stable. In the other limit, if its carbon can also become graphite with no barrier, which may be too easy, the precursor alone first goes on depositing at 350 °C in rev-vdW-DF2. Only bare C atoms and chains become graphite, so any other fragments can jam the face, and delay that by over 100 K.", "rev-vdW-DF2": 0.0, "r²SCAN+rVV10": 50.0, "optB88-vdW": 50.0, "RPBE": 0.0}, {"member": "[RhCl(CO)2]2", "note": "With shared crowding, 0 K. In the model all sites are alike, and each fragment and top has the best place that was found, so on this face every site can act as the step's edge, and the terraces have no paths of their own. The precursor's carbon has no sink in the model's main runs, so any that stays shuts the face, and limits the growth by assumption. A lack of deposition by the precursor alone, or a window's upper end, is therefore no sign that it's stable. In the other limit, if its carbon can also become graphite with no barrier, which may be too easy, the precursor alone first goes on depositing at 175 °C in rev-vdW-DF2. Only bare C atoms and chains become graphite, so any other fragments can jam the face, and delay that by over 100 K. RhCl3 (which is assumed to be as volatile as RhI3) leaves as fast as its vapour pressure in the model allows at 475 to 575 °C in rev-vdW-DF2; 550 to 650 °C in r²SCAN+rVV10; 525 to 650 °C in optB88-vdW. That rate is an upper bound, and the pressure can be several powers of ten off, so any etching, onset or end of growth there is unsure. Only thresholds tell the two apart, so it may still rise in step with the dose.", "rev-vdW-DF2": 75.0, "RPBE": 0.0}, {"member": "[RhCl(PF3)2]2", "note": "With shared crowding, 0 K. In the model all sites are alike, and each fragment and top has the best place that was found, so on this face every site can act as the step's edge, and the terraces have no paths of their own. RhCl3 (which is assumed to be as volatile as RhI3) leaves as fast as its vapour pressure in the model allows at 550 to 625 °C in r²SCAN+rVV10; 525 to 550 °C in optB88-vdW. That rate is an upper bound, and the pressure can be several powers of ten off, so any etching, onset or end of growth there is unsure. At 150 °C in optB88-vdW; 250 to 325 °C in RPBE the face grows under a layer of RhCl3*, whose volatility is assumed and whose size is rough, so that growth may be false.", "rev-vdW-DF2": 250.0, "r²SCAN+rVV10": 300.0, "optB88-vdW": 225.0, "RPBE": 0.0}]}]}